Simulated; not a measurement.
{"series": "Thermal ALD on Ir(211) with N2H4", "what_changes": "the metal's precursor", "about": "These values are gathered from the members' own records, and the series may have further members that aren't given here. A pair of members is compared in the methods that have both. The methods disagree on it if two put it in opposite orders, each by more than any stated margin, and it's otherwise too close to tell if one is within that margin. Signs are counted likewise. A percentage is null where the mean size is within the margin. Agreement between methods doesn't show that they're right.", "quantities": [{"quantity": "the lowest temperature at which the film grows, limited or not, in K", "methods_and_checks": ["Our own mean-field simulations of thermal ALD on one face of the film, every 25 °C from 50 to 650 °C, with rate constants from plane-wave DFT: rev-vdW-DF2's structures and vibrations, and each functional's single points. Doses are 10 Pa of the precursor for 2 s and 100 Pa of each co-reactant for 10 s. optB88-vdW is close kin to rev-vdW-DF2, and RPBE has no dispersion, which can give a molecule a false barrier to landing. The model has only the film's own surface and buries free carbon only where a quantity says so, so it can miss the decomposition that ends a real window. It assumes that by-products never return, so that an uphill cycle can run, that a dose of Si or B limits itself, and that just one layer of a compound film can react in a cycle, and mixes freely. It also assumes that H and a co-reactant's own species don't crowd the precursor's, though in DFT's layers they do. Many windows rest on that, so a note gives rev-vdW-DF2's value with shared crowding where it differs. Each cycle has its own list of steps, whose choice can change a carbon-bearing precursor's growth hundreds of times, and decide whether there is any. A full layer can jam, since a step's products need their whole size in it, which can give a false lack of growth. Growth can be very sensitive to those sizes: making one residue 7% smaller cut one cycle's a hundredfold, and giving fragments that differ only in H their own sizes, in place of one, moved some onsets by over 200 K, in several functionals alike. Growth counts as the film's where it's near its composition, the precursor doesn't go on depositing with its residues, and no one foreign solid stays favoured, with over one atom a nm² of its foreign elements on the face, through all the doses (in unlimited growth, the precursor's) of the last cycle, or of most of the last ones where they swing. One usually is after some dose, so a real film may be impure. Growth doesn't count as self-limited where a longer dose of the precursor, or of a co-reactant with Al or Zn, was found to raise the deposit steeply, to several layers. All four functionals put every checked deposition from a halide, a carbonyl or RuO4 too far uphill, by about half of its enthalpy's mean size, so a lack of growth, or etching, may be false even where they agree. This model missed our pass mark against published processes (70% of each outcome right, and temperatures within 50 K, better than guessing their median and 75% in order). So did an earlier version, whose cases guided its changes. It ran at its own doses, on flat faces, and is fitted to no case, but wasn't built blind to any. Growth counted, self-limited or not, at any temperature that the paper tried, unless one foreign solid stayed favoured. The figures are rev-vdW-DF2's. Its new cases are too few for a pass. Of 6 processes that grew the metal, it grew it in 3, but all of those are just old cases with one more dose. In 6 that grew an oxide or a nitride, it grew no metal, but nothing else either. For 7 precursors, its temperatures of decomposition were a mean 219 K from the published ones (42% of the absolute temperature; +162 K with its sign), or 120 K (23%; +40 K) if their carbon can become graphite, against 85 K for guessing their median. Many of the published ones are only upper bounds, and one is disputed. On the old cases, which are no test of the changes, it grew the metal in 19 of the 24 that did (RPBE in 4, and rev-vdW-DF2 in 2 if every adsorbate crowds every other), and wrongly in 3 of the 11 that didn't. It was off by 78 K (16%; +58 K) in 18 lowest reported temperatures of growth, against 47 K for guessing, and by 267 K (50%; +255 K) in 8 of decomposition, or 126 K (24%; +37 K) with graphite, against 86 K. Temperatures outside 50 to 650 °C count as those ends, and without graphite 9 of the 15 precursors didn't decompose below 650 °C. Most of the processes that grew the metal burn the ligands of Ru, Rh or Ir, and none confirms the model's growth from a chloride, or of a silicide or an aluminide. The model also missed our pass mark on published processes for Co, Cu, Ni, Pt, W and four nitrides, with no silicide or aluminide among them. They were listed beforehand, but the model was then changed after runs on closely related cycles, and a few weren't calculated. In rev-vdW-DF2 it grew the metal in 13 of 15 that did (7 if every adsorbate crowds every other, and 4 in RPBE), though two of those were only a Cu precursor's own decomposition. The count stayed at 13 until more of nitrogen's steps were added, which made it 14, but that came after these results had been seen, so the gain is no test. It grew the metal in just 2 of 12 more that had been set aside as poorer tests. It grew a conducting nitride in 2 of 10 that did, and only from 450 °C. Of 28 that gave an oxide, another nitride or nothing, it wrongly grew the conductor in 11 (4 with that crowding), and nothing in 14. With O₂ or O₃ as the only co-reactant, all 12 processes of Co, Cu, Ni and W really gave oxides, but it gave the metal in 7. It was off by a mean 122 K (23% of the absolute temperature; +89 K with its sign) in 11 lowest reported temperatures of growth, most of all on the nitrides, against 79 K for guessing their median. In 11 temperatures of decomposition, many only bounds and none on Cu or Ni, it was off by 264 K (51%; +264 K), or 135 K (26%; +84 K) with graphite, against 66 K. Those figures count as 650 °C the 2 that didn't grow below that, and the 7 that didn't decompose (1 with graphite)."], "members": [{"member": "Ir(C2H4)2(acac)", "note": "With shared crowding, 573 K. The cycles already deposit from 448 K in rev-vdW-DF2 (solid C), 473 K in r²SCAN+rVV10 (solid C) and 473 K in optB88-vdW (solid C), and only the favouring of that solid keeps this from counting. How much of it would form wasn't calculated. At 375 °C rev-vdW-DF2 favours solid C after Ir(C2H4)2(acac), by 1.08 eV an atom. The model keeps such atoms on top, for another dose to remove, so a real film may be less pure, or that solid. In the model all sites are alike, and each fragment and top has the best place that was found, so on this face every site can act as the step's edge, and the terraces have no paths of their own. The precursor's carbon has no sink in the model's main runs, so any that stays shuts the face, and limits the growth by assumption. A lack of deposition by the precursor alone, or a window's upper end, is therefore no sign that it's stable. In the other limit, if its carbon can also become graphite with no barrier, which may be too easy, the precursor alone first goes on depositing at 200 °C in rev-vdW-DF2. Only bare C atoms and chains become graphite, so any other fragments can jam the face, and delay that by over 100 K.", "rev-vdW-DF2": 598.0, "r²SCAN+rVV10": 648.0, "optB88-vdW": 598.0, "RPBE": 548.0}, {"member": "Ir(C2H4)2Cp", "note": "With shared crowding, 748 K. The cycles already deposit from 348 K in rev-vdW-DF2 (solid C), 348 K in r²SCAN+rVV10 (solid C), 323 K in optB88-vdW (solid C) and 348 K in RPBE (solid C), and only the favouring of that solid keeps this from counting. How much of it would form wasn't calculated. At 375 °C rev-vdW-DF2 favours solid C after Ir(C2H4)2Cp, by 1.12 eV an atom. The model keeps such atoms on top, for another dose to remove, so a real film may be less pure, or that solid. In the model all sites are alike, and each fragment and top has the best place that was found, so on this face every site can act as the step's edge, and the terraces have no paths of their own. As the precursor lands, a ligand already lets go of much of its hold on the metal, so its binding includes that, and its first barriers aren't those of the whole molecule. Whether a search finds such a form is partly chance, and can make similar precursors' binding differ by over 2 eV. The precursor's carbon has no sink in the model's main runs, so any that stays shuts the face, and limits the growth by assumption. A lack of deposition by the precursor alone, or a window's upper end, is therefore no sign that it's stable. In the other limit, if its carbon can also become graphite with no barrier, which may be too easy, the precursor alone first goes on depositing at 400 °C in rev-vdW-DF2. Only bare C atoms and chains become graphite, so any other fragments can jam the face, and delay that by over 100 K. ", "optB88-vdW": 598.0, "RPBE": 498.0}, {"member": "Ir(CH2CHCH2)(CO)3", "note": "None up to 923 K in rev-vdW-DF2, r²SCAN+rVV10 and optB88-vdW. The cycles already deposit from 323 K in rev-vdW-DF2 (solid C), 323 K in r²SCAN+rVV10 (solid C), 323 K in optB88-vdW (solid C) and 348 K in RPBE (solid C), and only the favouring of that solid keeps this from counting. How much of it would form wasn't calculated. In the model all sites are alike, and each fragment and top has the best place that was found, so on this face every site can act as the step's edge, and the terraces have no paths of their own. As the precursor lands, a ligand already lets go of much of its hold on the metal, so its binding includes that, and its first barriers aren't those of the whole molecule. Whether a search finds such a form is partly chance, and can make similar precursors' binding differ by over 2 eV. The precursor's carbon has no sink in the model's main runs, so any that stays shuts the face, and limits the growth by assumption. A lack of deposition by the precursor alone, or a window's upper end, is therefore no sign that it's stable. In the other limit, if its carbon can also become graphite with no barrier, which may be too easy, the precursor alone first goes on depositing at 50 °C in rev-vdW-DF2. Only bare C atoms and chains become graphite, so any other fragments can jam the face, and delay that by over 100 K. Only thresholds tell the two apart, so it may still rise in step with the dose. At 250 °C in RPBE the cycles don't settle, but swing, and their mean is given. Such swings need the model's uniform layer, and may not be real.", "RPBE": 523.0}, {"member": "Ir(CH2CHCH2)3", "note": "None up to 923 K in rev-vdW-DF2, r²SCAN+rVV10 and optB88-vdW. The cycles already deposit from 323 K in rev-vdW-DF2 (solid C), 323 K in r²SCAN+rVV10 (solid C), 323 K in optB88-vdW (solid C) and 348 K in RPBE (solid C), and only the favouring of that solid keeps this from counting. How much of it would form wasn't calculated. In the model all sites are alike, and each fragment and top has the best place that was found, so on this face every site can act as the step's edge, and the terraces have no paths of their own. As the precursor lands, a ligand already lets go of much of its hold on the metal, so its binding includes that, and its first barriers aren't those of the whole molecule. Whether a search finds such a form is partly chance, and can make similar precursors' binding differ by over 2 eV. The precursor's carbon has no sink in the model's main runs, so any that stays shuts the face, and limits the growth by assumption. A lack of deposition by the precursor alone, or a window's upper end, is therefore no sign that it's stable. In the other limit, if its carbon can also become graphite with no barrier, which may be too easy, the precursor alone first goes on depositing at 50 °C in rev-vdW-DF2. Only bare C atoms and chains become graphite, so any other fragments can jam the face, and delay that by over 100 K. Growth counts as self-limited at 200 to 275 °C in rev-vdW-DF2; 325 to 350 °C in r²SCAN+rVV10; 100 to 125 and 175 to 250 °C in optB88-vdW, though it's unlimited at a lower temperature. Only thresholds tell the two apart, so it may still rise in step with the dose. ", "RPBE": 548.0}, {"member": "Ir(CH2CHCHCH2)Cp", "note": "With shared crowding, 773 K. The cycles already deposit from 398 K in rev-vdW-DF2 (solid C), 423 K in r²SCAN+rVV10 (solid C) and 373 K in optB88-vdW (solid C), and only the favouring of that solid keeps this from counting. How much of it would form wasn't calculated. At 375 °C rev-vdW-DF2 favours solid C after Ir(CH2CHCHCH2)Cp, by 1.25 eV an atom. The model keeps such atoms on top, for another dose to remove, so a real film may be less pure, or that solid. In the model all sites are alike, and each fragment and top has the best place that was found, so on this face every site can act as the step's edge, and the terraces have no paths of their own. As the precursor lands, a ligand already lets go of much of its hold on the metal, so its binding includes that, and its first barriers aren't those of the whole molecule. Whether a search finds such a form is partly chance, and can make similar precursors' binding differ by over 2 eV. The precursor's carbon has no sink in the model's main runs, so any that stays shuts the face, and limits the growth by assumption. A lack of deposition by the precursor alone, or a window's upper end, is therefore no sign that it's stable. In the other limit, if its carbon can also become graphite with no barrier, which may be too easy, the precursor alone first goes on depositing at 375 °C in rev-vdW-DF2. Only bare C atoms and chains become graphite, so any other fragments can jam the face, and delay that by over 100 K. ", "r²SCAN+rVV10": 648.0, "optB88-vdW": 598.0, "RPBE": 523.0}, {"member": "Ir(EtCp)(chd)", "note": "With shared crowding, none. The cycles already deposit from 323 K in rev-vdW-DF2 (solid C), 648 K in r²SCAN+rVV10 (solid C) and 323 K in optB88-vdW (solid C), and only the favouring of that solid keeps this from counting. How much of it would form wasn't calculated. At 400 °C rev-vdW-DF2 favours solid C after Ir(EtCp)(chd), by 0.82 eV an atom. The model keeps such atoms on top, for another dose to remove, so a real film may be less pure, or that solid. At 525 to 575 °C in rev-vdW-DF2 the deposit rises in step with the precursor's dose, though the precursor alone deposits almost nothing. That run has only the shared steps, and may crowd the precursor's own O, N or Si differently, so either result may be false. In the model all sites are alike, and each fragment and top has the best place that was found, so on this face every site can act as the step's edge, and the terraces have no paths of their own. As the precursor lands, a ligand already lets go of much of its hold on the metal, so its binding includes that, and its first barriers aren't those of the whole molecule. Whether a search finds such a form is partly chance, and can make similar precursors' binding differ by over 2 eV. The precursor's carbon has no sink in the model's main runs, so any that stays shuts the face, and limits the growth by assumption. A lack of deposition by the precursor alone, or a window's upper end, is therefore no sign that it's stable. In the other limit, if its carbon can also become graphite with no barrier, which may be too easy, the precursor alone first goes on depositing at 50 °C in rev-vdW-DF2. Only bare C atoms and chains become graphite, so any other fragments can jam the face, and delay that by over 100 K. Growth counts as self-limited at 200 to 500 °C in rev-vdW-DF2; 150 to 400 °C in optB88-vdW; 325 to 350 and 475 to 650 °C in RPBE, though it's unlimited at a lower temperature. Only thresholds tell the two apart, so it may still rise in step with the dose.", "rev-vdW-DF2": 648.0, "RPBE": 398.0}, {"member": "Ir(EtCp)(cod)", "note": "With shared crowding, 748 K. How much of it would form wasn't calculated. At 400 °C rev-vdW-DF2 favours solid C after Ir(EtCp)(cod), by 0.67 eV an atom. The model keeps such atoms on top, for another dose to remove, so a real film may be less pure, or that solid. In the model all sites are alike, and each fragment and top has the best place that was found, so on this face every site can act as the step's edge, and the terraces have no paths of their own. As the precursor lands, a ligand already lets go of much of its hold on the metal, so its binding includes that, and its first barriers aren't those of the whole molecule. Whether a search finds such a form is partly chance, and can make similar precursors' binding differ by over 2 eV. The precursor's carbon has no sink in the model's main runs, so any that stays shuts the face, and limits the growth by assumption. A lack of deposition by the precursor alone, or a window's upper end, is therefore no sign that it's stable. In the other limit, if its carbon can also become graphite with no barrier, which may be too easy, the precursor alone first goes on depositing at 375 °C in rev-vdW-DF2. Only bare C atoms and chains become graphite, so any other fragments can jam the face, and delay that by over 100 K. At 325 °C in rev-vdW-DF2; 375 °C in r²SCAN+rVV10; 350 °C in optB88-vdW the cycles don't settle, but swing, and their mean is given. Such swings need the model's uniform layer, and may not be real.", "rev-vdW-DF2": 648.0, "optB88-vdW": 648.0, "RPBE": 648.0}, {"member": "Ir(MeCp)(chd)", "note": "The cycles already deposit from 348 K in rev-vdW-DF2 (solid C), 373 K in r²SCAN+rVV10 (solid C) and 348 K in optB88-vdW (solid C), and only the favouring of that solid keeps this from counting. How much of it would form wasn't calculated. At 375 °C rev-vdW-DF2 favours solid C after Ir(MeCp)(chd), by 0.78 eV an atom. The model keeps such atoms on top, for another dose to remove, so a real film may be less pure, or that solid. At 575 °C in r²SCAN+rVV10 the deposit rises in step with the precursor's dose, though the precursor alone deposits almost nothing. That run has only the shared steps, and may crowd the precursor's own O, N or Si differently, so either result may be false. In the model all sites are alike, and each fragment and top has the best place that was found, so on this face every site can act as the step's edge, and the terraces have no paths of their own. As the precursor lands, a ligand already lets go of much of its hold on the metal, so its binding includes that, and its first barriers aren't those of the whole molecule. Whether a search finds such a form is partly chance, and can make similar precursors' binding differ by over 2 eV. The precursor's carbon has no sink in the model's main runs, so any that stays shuts the face, and limits the growth by assumption. A lack of deposition by the precursor alone, or a window's upper end, is therefore no sign that it's stable. In the other limit, if its carbon can also become graphite with no barrier, which may be too easy, the precursor alone first goes on depositing at 75 °C in rev-vdW-DF2. Only bare C atoms and chains become graphite, so any other fragments can jam the face, and delay that by over 100 K. Only thresholds tell the two apart, so it may still rise in step with the dose. At 325 °C in optB88-vdW the cycles don't settle, but swing, and their mean is given. Such swings need the model's uniform layer, and may not be real.", "RPBE": 473.0}, {"member": "Ir(MeCp)(cod)", "note": "With shared crowding, 748 K. How much of it would form wasn't calculated. At 400 °C rev-vdW-DF2 favours solid C after Ir(MeCp)(cod), by 1.09 eV an atom. The model keeps such atoms on top, for another dose to remove, so a real film may be less pure, or that solid. In the model all sites are alike, and each fragment and top has the best place that was found, so on this face every site can act as the step's edge, and the terraces have no paths of their own. As the precursor lands, a ligand already lets go of much of its hold on the metal, so its binding includes that, and its first barriers aren't those of the whole molecule. Whether a search finds such a form is partly chance, and can make similar precursors' binding differ by over 2 eV. The precursor's carbon has no sink in the model's main runs, so any that stays shuts the face, and limits the growth by assumption. A lack of deposition by the precursor alone, or a window's upper end, is therefore no sign that it's stable. In the other limit, if its carbon can also become graphite with no barrier, which may be too easy, the precursor alone first goes on depositing at 375 °C in rev-vdW-DF2. Only bare C atoms and chains become graphite, so any other fragments can jam the face, and delay that by over 100 K. At 350 °C in rev-vdW-DF2; 400 °C in r²SCAN+rVV10; 325 to 375 °C in optB88-vdW the cycles don't settle, but swing, and their mean is given. Such swings need the model's uniform layer, and may not be real.", "rev-vdW-DF2": 648.0, "r²SCAN+rVV10": 698.0, "optB88-vdW": 648.0, "RPBE": 523.0}, {"member": "Ir(acac)(CO)2", "note": "None up to 923 K in optB88-vdW. With shared crowding, 573 K. The cycles already deposit from 448 K in rev-vdW-DF2 (solid C), 498 K in r²SCAN+rVV10 (solid C), 473 K in optB88-vdW (solid C) and 473 K in RPBE (solid C), and only the favouring of that solid keeps this from counting. How much of it would form wasn't calculated. At 375 °C rev-vdW-DF2 favours solid C after Ir(acac)(CO)2, by 1.12 eV an atom. The model keeps such atoms on top, for another dose to remove, so a real film may be less pure, or that solid. In the model all sites are alike, and each fragment and top has the best place that was found, so on this face every site can act as the step's edge, and the terraces have no paths of their own. As the precursor lands, a ligand already lets go of much of its hold on the metal, so its binding includes that, and its first barriers aren't those of the whole molecule. Whether a search finds such a form is partly chance, and can make similar precursors' binding differ by over 2 eV. The precursor's carbon has no sink in the model's main runs, so any that stays shuts the face, and limits the growth by assumption. A lack of deposition by the precursor alone, or a window's upper end, is therefore no sign that it's stable. In the other limit, if its carbon can also become graphite with no barrier, which may be too easy, the precursor alone first goes on depositing at 200 °C in rev-vdW-DF2. Only bare C atoms and chains become graphite, so any other fragments can jam the face, and delay that by over 100 K.", "rev-vdW-DF2": 598.0, "r²SCAN+rVV10": 648.0, "RPBE": 523.0}, {"member": "Ir(acac)3", "note": "None up to 923 K in RPBE. With shared crowding, 498 K. The cycles already deposit from 573 K in rev-vdW-DF2 (solid C), 548 K in r²SCAN+rVV10 (solid C) and 523 K in optB88-vdW (solid C), and only the favouring of that solid keeps this from counting. How much of it would form wasn't calculated. At 375 °C rev-vdW-DF2 favours solid C after Ir(acac)3, by 0.63 eV an atom. The model keeps such atoms on top, for another dose to remove, so a real film may be less pure, or that solid. In the model all sites are alike, and each fragment and top has the best place that was found, so on this face every site can act as the step's edge, and the terraces have no paths of their own. The precursor's carbon has no sink in the model's main runs, so any that stays shuts the face, and limits the growth by assumption. A lack of deposition by the precursor alone, or a window's upper end, is therefore no sign that it's stable. In the other limit, if its carbon can also become graphite with no barrier, which may be too easy, the precursor alone first goes on depositing at 250 °C in rev-vdW-DF2. Only bare C atoms and chains become graphite, so any other fragments can jam the face, and delay that by over 100 K.", "rev-vdW-DF2": 598.0, "r²SCAN+rVV10": 648.0, "optB88-vdW": 598.0}, {"member": "Ir(cod)Cp", "note": "With shared crowding, 748 K. How much of it would form wasn't calculated. At 400 °C rev-vdW-DF2 favours solid C after Ir(cod)Cp, by 1.45 eV an atom. The model keeps such atoms on top, for another dose to remove, so a real film may be less pure, or that solid. In the model all sites are alike, and each fragment and top has the best place that was found, so on this face every site can act as the step's edge, and the terraces have no paths of their own. As the precursor lands, a ligand already lets go of much of its hold on the metal, so its binding includes that, and its first barriers aren't those of the whole molecule. Whether a search finds such a form is partly chance, and can make similar precursors' binding differ by over 2 eV. The precursor's carbon has no sink in the model's main runs, so any that stays shuts the face, and limits the growth by assumption. A lack of deposition by the precursor alone, or a window's upper end, is therefore no sign that it's stable. In the other limit, if its carbon can also become graphite with no barrier, which may be too easy, the precursor alone first goes on depositing at 400 °C in rev-vdW-DF2. Only bare C atoms and chains become graphite, so any other fragments can jam the face, and delay that by over 100 K. At 350 °C in rev-vdW-DF2; 375 to 425 °C in r²SCAN+rVV10; 375 to 400 °C in optB88-vdW the cycles don't settle, but swing, and their mean is given. Such swings need the model's uniform layer, and may not be real.", "rev-vdW-DF2": 648.0, "r²SCAN+rVV10": 698.0, "optB88-vdW": 723.0, "RPBE": 523.0}, {"member": "Ir(hfac)(CO)2", "note": "With shared crowding, 648 K. The cycles already deposit from 448 K in rev-vdW-DF2 (solid C), 473 K in r²SCAN+rVV10 (solid C), 423 K in optB88-vdW (solid C) and 423 K in RPBE (solid C), and only the favouring of that solid keeps this from counting. How much of it would form wasn't calculated. At 375 °C rev-vdW-DF2 favours solid C after Ir(hfac)(CO)2, by 0.81 eV an atom. The model keeps such atoms on top, for another dose to remove, so a real film may be less pure, or that solid. In the model all sites are alike, and each fragment and top has the best place that was found, so on this face every site can act as the step's edge, and the terraces have no paths of their own. As the precursor lands, a ligand already lets go of much of its hold on the metal, so its binding includes that, and its first barriers aren't those of the whole molecule. Whether a search finds such a form is partly chance, and can make similar precursors' binding differ by over 2 eV. The precursor's carbon has no sink in the model's main runs, so any that stays shuts the face, and limits the growth by assumption. A lack of deposition by the precursor alone, or a window's upper end, is therefore no sign that it's stable. In the other limit, if its carbon can also become graphite with no barrier, which may be too easy, the precursor alone still stops up to 650 °C in rev-vdW-DF2. Other residues, or fragments that don't reach bare C, can still shut the face, so that is no sign of stability either.", "rev-vdW-DF2": 598.0, "r²SCAN+rVV10": 648.0, "optB88-vdW": 598.0, "RPBE": 498.0}, {"member": "IrCp(CO)2", "note": "With shared crowding, 748 K. The cycles already deposit from 373 K in rev-vdW-DF2 (solid C), 398 K in r²SCAN+rVV10 (solid C), 373 K in optB88-vdW (solid C) and 398 K in RPBE (solid C), and only the favouring of that solid keeps this from counting. How much of it would form wasn't calculated. At 375 °C rev-vdW-DF2 favours solid C after IrCp(CO)2, by 1.42 eV an atom. The model keeps such atoms on top, for another dose to remove, so a real film may be less pure, or that solid. In the model all sites are alike, and each fragment and top has the best place that was found, so on this face every site can act as the step's edge, and the terraces have no paths of their own. As the precursor lands, a ligand already lets go of much of its hold on the metal, so its binding includes that, and its first barriers aren't those of the whole molecule. Whether a search finds such a form is partly chance, and can make similar precursors' binding differ by over 2 eV. The precursor's carbon has no sink in the model's main runs, so any that stays shuts the face, and limits the growth by assumption. A lack of deposition by the precursor alone, or a window's upper end, is therefore no sign that it's stable. In the other limit, if its carbon can also become graphite with no barrier, which may be too easy, the precursor alone first goes on depositing at 425 °C in rev-vdW-DF2. Only bare C atoms and chains become graphite, so any other fragments can jam the face, and delay that by over 100 K. Growth counts as self-limited at 600 to 650 °C in rev-vdW-DF2; 650 °C in r²SCAN+rVV10; 600 to 650 °C in optB88-vdW, but may not be saturated, since at up to 100 K less the deposit rises steeply with a longer dose. ", "optB88-vdW": 598.0, "RPBE": 498.0}, {"member": "IrF6", "note": "None up to 923 K in RPBE. Perhaps lower in rev-vdW-DF2, r²SCAN+rVV10 and optB88-vdW. With shared crowding, none. In the model all sites are alike, and each fragment and top has the best place that was found, so on this face every site can act as the step's edge, and the terraces have no paths of their own. IrF4 leaves as fast as its vapour pressure in the model allows at 50 to 75 °C in r²SCAN+rVV10; 50 °C in optB88-vdW. That rate is an upper bound, and the pressure can be several powers of ten off, so any etching, onset or end of growth there is unsure. ", "rev-vdW-DF2": 323.0, "r²SCAN+rVV10": 323.0, "optB88-vdW": 323.0}]}, {"quantity": "the lowest temperature at which the precursor by itself goes on depositing its metal, or a carbide, nitride, oxide or phosphide of it, in K", "methods_and_checks": ["Our own mean-field simulations of thermal ALD on one face of the film, every 25 °C from 50 to 650 °C, with rate constants from plane-wave DFT: rev-vdW-DF2's structures and vibrations, and each functional's single points. Doses are 10 Pa of the precursor for 2 s and 100 Pa of each co-reactant for 10 s. optB88-vdW is close kin to rev-vdW-DF2, and RPBE has no dispersion, which can give a molecule a false barrier to landing. The model has only the film's own surface and buries free carbon only where a quantity says so, so it can miss the decomposition that ends a real window. It assumes that by-products never return, so that an uphill cycle can run, that a dose of Si or B limits itself, and that just one layer of a compound film can react in a cycle, and mixes freely. It also assumes that H and a co-reactant's own species don't crowd the precursor's, though in DFT's layers they do. Many windows rest on that, so a note gives rev-vdW-DF2's value with shared crowding where it differs. Each cycle has its own list of steps, whose choice can change a carbon-bearing precursor's growth hundreds of times, and decide whether there is any. A full layer can jam, since a step's products need their whole size in it, which can give a false lack of growth. Growth can be very sensitive to those sizes: making one residue 7% smaller cut one cycle's a hundredfold, and giving fragments that differ only in H their own sizes, in place of one, moved some onsets by over 200 K, in several functionals alike. Growth counts as the film's where it's near its composition, the precursor doesn't go on depositing with its residues, and no one foreign solid stays favoured, with over one atom a nm² of its foreign elements on the face, through all the doses (in unlimited growth, the precursor's) of the last cycle, or of most of the last ones where they swing. One usually is after some dose, so a real film may be impure. Growth doesn't count as self-limited where a longer dose of the precursor, or of a co-reactant with Al or Zn, was found to raise the deposit steeply, to several layers. All four functionals put every checked deposition from a halide, a carbonyl or RuO4 too far uphill, by about half of its enthalpy's mean size, so a lack of growth, or etching, may be false even where they agree. This model missed our pass mark against published processes (70% of each outcome right, and temperatures within 50 K, better than guessing their median and 75% in order). So did an earlier version, whose cases guided its changes. It ran at its own doses, on flat faces, and is fitted to no case, but wasn't built blind to any. Growth counted, self-limited or not, at any temperature that the paper tried, unless one foreign solid stayed favoured. The figures are rev-vdW-DF2's. Its new cases are too few for a pass. Of 6 processes that grew the metal, it grew it in 3, but all of those are just old cases with one more dose. In 6 that grew an oxide or a nitride, it grew no metal, but nothing else either. For 7 precursors, its temperatures of decomposition were a mean 219 K from the published ones (42% of the absolute temperature; +162 K with its sign), or 120 K (23%; +40 K) if their carbon can become graphite, against 85 K for guessing their median. Many of the published ones are only upper bounds, and one is disputed. On the old cases, which are no test of the changes, it grew the metal in 19 of the 24 that did (RPBE in 4, and rev-vdW-DF2 in 2 if every adsorbate crowds every other), and wrongly in 3 of the 11 that didn't. It was off by 78 K (16%; +58 K) in 18 lowest reported temperatures of growth, against 47 K for guessing, and by 267 K (50%; +255 K) in 8 of decomposition, or 126 K (24%; +37 K) with graphite, against 86 K. Temperatures outside 50 to 650 °C count as those ends, and without graphite 9 of the 15 precursors didn't decompose below 650 °C. Most of the processes that grew the metal burn the ligands of Ru, Rh or Ir, and none confirms the model's growth from a chloride, or of a silicide or an aluminide. The model also missed our pass mark on published processes for Co, Cu, Ni, Pt, W and four nitrides, with no silicide or aluminide among them. They were listed beforehand, but the model was then changed after runs on closely related cycles, and a few weren't calculated. In rev-vdW-DF2 it grew the metal in 13 of 15 that did (7 if every adsorbate crowds every other, and 4 in RPBE), though two of those were only a Cu precursor's own decomposition. The count stayed at 13 until more of nitrogen's steps were added, which made it 14, but that came after these results had been seen, so the gain is no test. It grew the metal in just 2 of 12 more that had been set aside as poorer tests. It grew a conducting nitride in 2 of 10 that did, and only from 450 °C. Of 28 that gave an oxide, another nitride or nothing, it wrongly grew the conductor in 11 (4 with that crowding), and nothing in 14. With O₂ or O₃ as the only co-reactant, all 12 processes of Co, Cu, Ni and W really gave oxides, but it gave the metal in 7. It was off by a mean 122 K (23% of the absolute temperature; +89 K with its sign) in 11 lowest reported temperatures of growth, most of all on the nitrides, against 79 K for guessing their median. In 11 temperatures of decomposition, many only bounds and none on Cu or Ni, it was off by 264 K (51%; +264 K), or 135 K (26%; +84 K) with graphite, against 66 K. Those figures count as 650 °C the 2 that didn't grow below that, and the 7 that didn't decompose (1 with graphite)."], "members": [{"member": "Ir(C2H4)2(acac)", "note": "No temperature can be given in rev-vdW-DF2, r²SCAN+rVV10, optB88-vdW and RPBE. In the model all sites are alike, and each fragment and top has the best place that was found, so on this face every site can act as the step's edge, and the terraces have no paths of their own. The precursor's carbon has no sink in the model's main runs, so any that stays shuts the face, and limits the growth by assumption. A lack of deposition by the precursor alone, or a window's upper end, is therefore no sign that it's stable. In the other limit, if its carbon can also become graphite with no barrier, which may be too easy, the precursor alone first goes on depositing at 200 °C in rev-vdW-DF2. Only bare C atoms and chains become graphite, so any other fragments can jam the face, and delay that by over 100 K."}, {"member": "Ir(C2H4)2Cp", "note": "No temperature can be given in rev-vdW-DF2, r²SCAN+rVV10, optB88-vdW and RPBE. In the model all sites are alike, and each fragment and top has the best place that was found, so on this face every site can act as the step's edge, and the terraces have no paths of their own. As the precursor lands, a ligand already lets go of much of its hold on the metal, so its binding includes that, and its first barriers aren't those of the whole molecule. Whether a search finds such a form is partly chance, and can make similar precursors' binding differ by over 2 eV. The precursor's carbon has no sink in the model's main runs, so any that stays shuts the face, and limits the growth by assumption. A lack of deposition by the precursor alone, or a window's upper end, is therefore no sign that it's stable. In the other limit, if its carbon can also become graphite with no barrier, which may be too easy, the precursor alone first goes on depositing at 400 °C in rev-vdW-DF2. Only bare C atoms and chains become graphite, so any other fragments can jam the face, and delay that by over 100 K."}, {"member": "Ir(CH2CHCH2)(CO)3", "note": "Perhaps lower in rev-vdW-DF2 and optB88-vdW. With shared crowding, 348 K. In the model all sites are alike, and each fragment and top has the best place that was found, so on this face every site can act as the step's edge, and the terraces have no paths of their own. As the precursor lands, a ligand already lets go of much of its hold on the metal, so its binding includes that, and its first barriers aren't those of the whole molecule. Whether a search finds such a form is partly chance, and can make similar precursors' binding differ by over 2 eV. The precursor's carbon has no sink in the model's main runs, so any that stays shuts the face, and limits the growth by assumption. A lack of deposition by the precursor alone, or a window's upper end, is therefore no sign that it's stable. In the other limit, if its carbon can also become graphite with no barrier, which may be too easy, the precursor alone first goes on depositing at 50 °C in rev-vdW-DF2. Only bare C atoms and chains become graphite, so any other fragments can jam the face, and delay that by over 100 K.", "rev-vdW-DF2": 323.0, "r²SCAN+rVV10": 348.0, "optB88-vdW": 323.0, "RPBE": 498.0}, {"member": "Ir(CH2CHCH2)3", "note": "Perhaps lower in rev-vdW-DF2, r²SCAN+rVV10 and optB88-vdW. In the model all sites are alike, and each fragment and top has the best place that was found, so on this face every site can act as the step's edge, and the terraces have no paths of their own. As the precursor lands, a ligand already lets go of much of its hold on the metal, so its binding includes that, and its first barriers aren't those of the whole molecule. Whether a search finds such a form is partly chance, and can make similar precursors' binding differ by over 2 eV. The precursor's carbon has no sink in the model's main runs, so any that stays shuts the face, and limits the growth by assumption. A lack of deposition by the precursor alone, or a window's upper end, is therefore no sign that it's stable. In the other limit, if its carbon can also become graphite with no barrier, which may be too easy, the precursor alone first goes on depositing at 50 °C in rev-vdW-DF2. Only bare C atoms and chains become graphite, so any other fragments can jam the face, and delay that by over 100 K.", "rev-vdW-DF2": 323.0, "r²SCAN+rVV10": 323.0, "optB88-vdW": 323.0, "RPBE": 523.0}, {"member": "Ir(CH2CHCHCH2)Cp", "note": "No temperature can be given in r²SCAN+rVV10 and RPBE. With shared crowding, none. In the model all sites are alike, and each fragment and top has the best place that was found, so on this face every site can act as the step's edge, and the terraces have no paths of their own. As the precursor lands, a ligand already lets go of much of its hold on the metal, so its binding includes that, and its first barriers aren't those of the whole molecule. Whether a search finds such a form is partly chance, and can make similar precursors' binding differ by over 2 eV. The precursor's carbon has no sink in the model's main runs, so any that stays shuts the face, and limits the growth by assumption. A lack of deposition by the precursor alone, or a window's upper end, is therefore no sign that it's stable. In the other limit, if its carbon can also become graphite with no barrier, which may be too easy, the precursor alone first goes on depositing at 375 °C in rev-vdW-DF2. Only bare C atoms and chains become graphite, so any other fragments can jam the face, and delay that by over 100 K.", "rev-vdW-DF2": 898.0}, {"member": "Ir(EtCp)(chd)", "note": "No temperature can be given in r²SCAN+rVV10. Perhaps lower in rev-vdW-DF2 and optB88-vdW. At 525 to 575 °C in rev-vdW-DF2 the deposit rises in step with the precursor's dose, though the precursor alone deposits almost nothing. That run has only the shared steps, and may crowd the precursor's own O, N or Si differently, so either result may be false. In the model all sites are alike, and each fragment and top has the best place that was found, so on this face every site can act as the step's edge, and the terraces have no paths of their own. As the precursor lands, a ligand already lets go of much of its hold on the metal, so its binding includes that, and its first barriers aren't those of the whole molecule. Whether a search finds such a form is partly chance, and can make similar precursors' binding differ by over 2 eV. The precursor's carbon has no sink in the model's main runs, so any that stays shuts the face, and limits the growth by assumption. A lack of deposition by the precursor alone, or a window's upper end, is therefore no sign that it's stable. In the other limit, if its carbon can also become graphite with no barrier, which may be too easy, the precursor alone first goes on depositing at 50 °C in rev-vdW-DF2. Only bare C atoms and chains become graphite, so any other fragments can jam the face, and delay that by over 100 K.", "rev-vdW-DF2": 323.0, "optB88-vdW": 323.0, "RPBE": 398.0}, {"member": "Ir(EtCp)(cod)", "note": "No temperature can be given in rev-vdW-DF2, r²SCAN+rVV10, optB88-vdW and RPBE. In the model all sites are alike, and each fragment and top has the best place that was found, so on this face every site can act as the step's edge, and the terraces have no paths of their own. As the precursor lands, a ligand already lets go of much of its hold on the metal, so its binding includes that, and its first barriers aren't those of the whole molecule. Whether a search finds such a form is partly chance, and can make similar precursors' binding differ by over 2 eV. The precursor's carbon has no sink in the model's main runs, so any that stays shuts the face, and limits the growth by assumption. A lack of deposition by the precursor alone, or a window's upper end, is therefore no sign that it's stable. In the other limit, if its carbon can also become graphite with no barrier, which may be too easy, the precursor alone first goes on depositing at 375 °C in rev-vdW-DF2. Only bare C atoms and chains become graphite, so any other fragments can jam the face, and delay that by over 100 K."}, {"member": "Ir(MeCp)(chd)", "note": "No temperature can be given in RPBE. At 575 °C in r²SCAN+rVV10 the deposit rises in step with the precursor's dose, though the precursor alone deposits almost nothing. That run has only the shared steps, and may crowd the precursor's own O, N or Si differently, so either result may be false. In the model all sites are alike, and each fragment and top has the best place that was found, so on this face every site can act as the step's edge, and the terraces have no paths of their own. As the precursor lands, a ligand already lets go of much of its hold on the metal, so its binding includes that, and its first barriers aren't those of the whole molecule. Whether a search finds such a form is partly chance, and can make similar precursors' binding differ by over 2 eV. The precursor's carbon has no sink in the model's main runs, so any that stays shuts the face, and limits the growth by assumption. A lack of deposition by the precursor alone, or a window's upper end, is therefore no sign that it's stable. In the other limit, if its carbon can also become graphite with no barrier, which may be too easy, the precursor alone first goes on depositing at 75 °C in rev-vdW-DF2. Only bare C atoms and chains become graphite, so any other fragments can jam the face, and delay that by over 100 K.", "rev-vdW-DF2": 348.0, "r²SCAN+rVV10": 373.0, "optB88-vdW": 348.0}, {"member": "Ir(MeCp)(cod)", "note": "No temperature can be given in rev-vdW-DF2, r²SCAN+rVV10, optB88-vdW and RPBE. In the model all sites are alike, and each fragment and top has the best place that was found, so on this face every site can act as the step's edge, and the terraces have no paths of their own. As the precursor lands, a ligand already lets go of much of its hold on the metal, so its binding includes that, and its first barriers aren't those of the whole molecule. Whether a search finds such a form is partly chance, and can make similar precursors' binding differ by over 2 eV. The precursor's carbon has no sink in the model's main runs, so any that stays shuts the face, and limits the growth by assumption. A lack of deposition by the precursor alone, or a window's upper end, is therefore no sign that it's stable. In the other limit, if its carbon can also become graphite with no barrier, which may be too easy, the precursor alone first goes on depositing at 375 °C in rev-vdW-DF2. Only bare C atoms and chains become graphite, so any other fragments can jam the face, and delay that by over 100 K."}, {"member": "Ir(acac)(CO)2", "note": "No temperature can be given in RPBE. With shared crowding, 648 K. In the model all sites are alike, and each fragment and top has the best place that was found, so on this face every site can act as the step's edge, and the terraces have no paths of their own. As the precursor lands, a ligand already lets go of much of its hold on the metal, so its binding includes that, and its first barriers aren't those of the whole molecule. Whether a search finds such a form is partly chance, and can make similar precursors' binding differ by over 2 eV. The precursor's carbon has no sink in the model's main runs, so any that stays shuts the face, and limits the growth by assumption. A lack of deposition by the precursor alone, or a window's upper end, is therefore no sign that it's stable. In the other limit, if its carbon can also become graphite with no barrier, which may be too easy, the precursor alone first goes on depositing at 200 °C in rev-vdW-DF2. Only bare C atoms and chains become graphite, so any other fragments can jam the face, and delay that by over 100 K.", "rev-vdW-DF2": 898.0, "optB88-vdW": 523.0}, {"member": "Ir(acac)3", "note": "No temperature can be given in rev-vdW-DF2, r²SCAN+rVV10, optB88-vdW and RPBE. In the model all sites are alike, and each fragment and top has the best place that was found, so on this face every site can act as the step's edge, and the terraces have no paths of their own. The precursor's carbon has no sink in the model's main runs, so any that stays shuts the face, and limits the growth by assumption. A lack of deposition by the precursor alone, or a window's upper end, is therefore no sign that it's stable. In the other limit, if its carbon can also become graphite with no barrier, which may be too easy, the precursor alone first goes on depositing at 250 °C in rev-vdW-DF2. Only bare C atoms and chains become graphite, so any other fragments can jam the face, and delay that by over 100 K."}, {"member": "Ir(cod)Cp", "note": "No temperature can be given in rev-vdW-DF2, r²SCAN+rVV10, optB88-vdW and RPBE. In the model all sites are alike, and each fragment and top has the best place that was found, so on this face every site can act as the step's edge, and the terraces have no paths of their own. As the precursor lands, a ligand already lets go of much of its hold on the metal, so its binding includes that, and its first barriers aren't those of the whole molecule. Whether a search finds such a form is partly chance, and can make similar precursors' binding differ by over 2 eV. The precursor's carbon has no sink in the model's main runs, so any that stays shuts the face, and limits the growth by assumption. A lack of deposition by the precursor alone, or a window's upper end, is therefore no sign that it's stable. In the other limit, if its carbon can also become graphite with no barrier, which may be too easy, the precursor alone first goes on depositing at 400 °C in rev-vdW-DF2. Only bare C atoms and chains become graphite, so any other fragments can jam the face, and delay that by over 100 K."}, {"member": "Ir(hfac)(CO)2", "note": "No temperature can be given in rev-vdW-DF2, r²SCAN+rVV10, optB88-vdW and RPBE. In the model all sites are alike, and each fragment and top has the best place that was found, so on this face every site can act as the step's edge, and the terraces have no paths of their own. As the precursor lands, a ligand already lets go of much of its hold on the metal, so its binding includes that, and its first barriers aren't those of the whole molecule. Whether a search finds such a form is partly chance, and can make similar precursors' binding differ by over 2 eV. The precursor's carbon has no sink in the model's main runs, so any that stays shuts the face, and limits the growth by assumption. A lack of deposition by the precursor alone, or a window's upper end, is therefore no sign that it's stable. In the other limit, if its carbon can also become graphite with no barrier, which may be too easy, the precursor alone still stops up to 650 °C in rev-vdW-DF2. Other residues, or fragments that don't reach bare C, can still shut the face, so that is no sign of stability either."}, {"member": "IrCp(CO)2", "note": "No temperature can be given in rev-vdW-DF2, r²SCAN+rVV10 and RPBE. In the model all sites are alike, and each fragment and top has the best place that was found, so on this face every site can act as the step's edge, and the terraces have no paths of their own. As the precursor lands, a ligand already lets go of much of its hold on the metal, so its binding includes that, and its first barriers aren't those of the whole molecule. Whether a search finds such a form is partly chance, and can make similar precursors' binding differ by over 2 eV. The precursor's carbon has no sink in the model's main runs, so any that stays shuts the face, and limits the growth by assumption. A lack of deposition by the precursor alone, or a window's upper end, is therefore no sign that it's stable. In the other limit, if its carbon can also become graphite with no barrier, which may be too easy, the precursor alone first goes on depositing at 425 °C in rev-vdW-DF2. Only bare C atoms and chains become graphite, so any other fragments can jam the face, and delay that by over 100 K.", "optB88-vdW": 773.0}, {"member": "IrF6", "note": "None up to 923 K in rev-vdW-DF2, r²SCAN+rVV10, optB88-vdW and RPBE. In the model all sites are alike, and each fragment and top has the best place that was found, so on this face every site can act as the step's edge, and the terraces have no paths of their own."}]}, {"quantity": "the lowest temperature at which one dose of the precursor by itself leaves a C atom a nm² in broken ligands, in K", "methods_and_checks": ["Our own mean-field simulations of thermal ALD on one face of the film, every 25 °C from 50 to 650 °C, with rate constants from plane-wave DFT: rev-vdW-DF2's structures and vibrations, and each functional's single points. Doses are 10 Pa of the precursor for 2 s and 100 Pa of each co-reactant for 10 s. optB88-vdW is close kin to rev-vdW-DF2, and RPBE has no dispersion, which can give a molecule a false barrier to landing. The model has only the film's own surface and buries free carbon only where a quantity says so, so it can miss the decomposition that ends a real window. It assumes that by-products never return, so that an uphill cycle can run, that a dose of Si or B limits itself, and that just one layer of a compound film can react in a cycle, and mixes freely. It also assumes that H and a co-reactant's own species don't crowd the precursor's, though in DFT's layers they do. Many windows rest on that, so a note gives rev-vdW-DF2's value with shared crowding where it differs. Each cycle has its own list of steps, whose choice can change a carbon-bearing precursor's growth hundreds of times, and decide whether there is any. A full layer can jam, since a step's products need their whole size in it, which can give a false lack of growth. Growth can be very sensitive to those sizes: making one residue 7% smaller cut one cycle's a hundredfold, and giving fragments that differ only in H their own sizes, in place of one, moved some onsets by over 200 K, in several functionals alike. Growth counts as the film's where it's near its composition, the precursor doesn't go on depositing with its residues, and no one foreign solid stays favoured, with over one atom a nm² of its foreign elements on the face, through all the doses (in unlimited growth, the precursor's) of the last cycle, or of most of the last ones where they swing. One usually is after some dose, so a real film may be impure. Growth doesn't count as self-limited where a longer dose of the precursor, or of a co-reactant with Al or Zn, was found to raise the deposit steeply, to several layers. All four functionals put every checked deposition from a halide, a carbonyl or RuO4 too far uphill, by about half of its enthalpy's mean size, so a lack of growth, or etching, may be false even where they agree. This model missed our pass mark against published processes (70% of each outcome right, and temperatures within 50 K, better than guessing their median and 75% in order). So did an earlier version, whose cases guided its changes. It ran at its own doses, on flat faces, and is fitted to no case, but wasn't built blind to any. Growth counted, self-limited or not, at any temperature that the paper tried, unless one foreign solid stayed favoured. The figures are rev-vdW-DF2's. Its new cases are too few for a pass. Of 6 processes that grew the metal, it grew it in 3, but all of those are just old cases with one more dose. In 6 that grew an oxide or a nitride, it grew no metal, but nothing else either. For 7 precursors, its temperatures of decomposition were a mean 219 K from the published ones (42% of the absolute temperature; +162 K with its sign), or 120 K (23%; +40 K) if their carbon can become graphite, against 85 K for guessing their median. Many of the published ones are only upper bounds, and one is disputed. On the old cases, which are no test of the changes, it grew the metal in 19 of the 24 that did (RPBE in 4, and rev-vdW-DF2 in 2 if every adsorbate crowds every other), and wrongly in 3 of the 11 that didn't. It was off by 78 K (16%; +58 K) in 18 lowest reported temperatures of growth, against 47 K for guessing, and by 267 K (50%; +255 K) in 8 of decomposition, or 126 K (24%; +37 K) with graphite, against 86 K. Temperatures outside 50 to 650 °C count as those ends, and without graphite 9 of the 15 precursors didn't decompose below 650 °C. Most of the processes that grew the metal burn the ligands of Ru, Rh or Ir, and none confirms the model's growth from a chloride, or of a silicide or an aluminide. The model also missed our pass mark on published processes for Co, Cu, Ni, Pt, W and four nitrides, with no silicide or aluminide among them. They were listed beforehand, but the model was then changed after runs on closely related cycles, and a few weren't calculated. In rev-vdW-DF2 it grew the metal in 13 of 15 that did (7 if every adsorbate crowds every other, and 4 in RPBE), though two of those were only a Cu precursor's own decomposition. The count stayed at 13 until more of nitrogen's steps were added, which made it 14, but that came after these results had been seen, so the gain is no test. It grew the metal in just 2 of 12 more that had been set aside as poorer tests. It grew a conducting nitride in 2 of 10 that did, and only from 450 °C. Of 28 that gave an oxide, another nitride or nothing, it wrongly grew the conductor in 11 (4 with that crowding), and nothing in 14. With O₂ or O₃ as the only co-reactant, all 12 processes of Co, Cu, Ni and W really gave oxides, but it gave the metal in 7. It was off by a mean 122 K (23% of the absolute temperature; +89 K with its sign) in 11 lowest reported temperatures of growth, most of all on the nitrides, against 79 K for guessing their median. In 11 temperatures of decomposition, many only bounds and none on Cu or Ni, it was off by 264 K (51%; +264 K), or 135 K (26%; +84 K) with graphite, against 66 K. Those figures count as 650 °C the 2 that didn't grow below that, and the 7 that didn't decompose (1 with graphite)."], "members": [{"member": "Ir(C2H4)2(acac)", "note": "Perhaps lower in rev-vdW-DF2, r²SCAN+rVV10, optB88-vdW and RPBE. In the model all sites are alike, and each fragment and top has the best place that was found, so on this face every site can act as the step's edge, and the terraces have no paths of their own. The precursor's carbon has no sink in the model's main runs, so any that stays shuts the face, and limits the growth by assumption. A lack of deposition by the precursor alone, or a window's upper end, is therefore no sign that it's stable. In the other limit, if its carbon can also become graphite with no barrier, which may be too easy, the precursor alone first goes on depositing at 200 °C in rev-vdW-DF2. Only bare C atoms and chains become graphite, so any other fragments can jam the face, and delay that by over 100 K.", "rev-vdW-DF2": 323.0, "r²SCAN+rVV10": 323.0, "optB88-vdW": 323.0, "RPBE": 323.0}, {"member": "Ir(C2H4)2Cp", "note": "Perhaps lower in rev-vdW-DF2, r²SCAN+rVV10, optB88-vdW and RPBE. In the model all sites are alike, and each fragment and top has the best place that was found, so on this face every site can act as the step's edge, and the terraces have no paths of their own. As the precursor lands, a ligand already lets go of much of its hold on the metal, so its binding includes that, and its first barriers aren't those of the whole molecule. Whether a search finds such a form is partly chance, and can make similar precursors' binding differ by over 2 eV. The precursor's carbon has no sink in the model's main runs, so any that stays shuts the face, and limits the growth by assumption. A lack of deposition by the precursor alone, or a window's upper end, is therefore no sign that it's stable. In the other limit, if its carbon can also become graphite with no barrier, which may be too easy, the precursor alone first goes on depositing at 400 °C in rev-vdW-DF2. Only bare C atoms and chains become graphite, so any other fragments can jam the face, and delay that by over 100 K.", "rev-vdW-DF2": 323.0, "r²SCAN+rVV10": 323.0, "optB88-vdW": 323.0, "RPBE": 323.0}, {"member": "Ir(CH2CHCH2)(CO)3", "note": "Perhaps lower in RPBE. With shared crowding, 323 K. In the model all sites are alike, and each fragment and top has the best place that was found, so on this face every site can act as the step's edge, and the terraces have no paths of their own. As the precursor lands, a ligand already lets go of much of its hold on the metal, so its binding includes that, and its first barriers aren't those of the whole molecule. Whether a search finds such a form is partly chance, and can make similar precursors' binding differ by over 2 eV. The precursor's carbon has no sink in the model's main runs, so any that stays shuts the face, and limits the growth by assumption. A lack of deposition by the precursor alone, or a window's upper end, is therefore no sign that it's stable. In the other limit, if its carbon can also become graphite with no barrier, which may be too easy, the precursor alone first goes on depositing at 50 °C in rev-vdW-DF2. Only bare C atoms and chains become graphite, so any other fragments can jam the face, and delay that by over 100 K.", "rev-vdW-DF2": 373.0, "r²SCAN+rVV10": 348.0, "optB88-vdW": 398.0, "RPBE": 323.0}, {"member": "Ir(CH2CHCH2)3", "note": "Perhaps lower in rev-vdW-DF2, r²SCAN+rVV10, optB88-vdW and RPBE. In the model all sites are alike, and each fragment and top has the best place that was found, so on this face every site can act as the step's edge, and the terraces have no paths of their own. As the precursor lands, a ligand already lets go of much of its hold on the metal, so its binding includes that, and its first barriers aren't those of the whole molecule. Whether a search finds such a form is partly chance, and can make similar precursors' binding differ by over 2 eV. The precursor's carbon has no sink in the model's main runs, so any that stays shuts the face, and limits the growth by assumption. A lack of deposition by the precursor alone, or a window's upper end, is therefore no sign that it's stable. In the other limit, if its carbon can also become graphite with no barrier, which may be too easy, the precursor alone first goes on depositing at 50 °C in rev-vdW-DF2. Only bare C atoms and chains become graphite, so any other fragments can jam the face, and delay that by over 100 K.", "rev-vdW-DF2": 323.0, "r²SCAN+rVV10": 323.0, "optB88-vdW": 323.0, "RPBE": 323.0}, {"member": "Ir(CH2CHCHCH2)Cp", "note": "Perhaps lower in rev-vdW-DF2, r²SCAN+rVV10, optB88-vdW and RPBE. In the model all sites are alike, and each fragment and top has the best place that was found, so on this face every site can act as the step's edge, and the terraces have no paths of their own. As the precursor lands, a ligand already lets go of much of its hold on the metal, so its binding includes that, and its first barriers aren't those of the whole molecule. Whether a search finds such a form is partly chance, and can make similar precursors' binding differ by over 2 eV. The precursor's carbon has no sink in the model's main runs, so any that stays shuts the face, and limits the growth by assumption. A lack of deposition by the precursor alone, or a window's upper end, is therefore no sign that it's stable. In the other limit, if its carbon can also become graphite with no barrier, which may be too easy, the precursor alone first goes on depositing at 375 °C in rev-vdW-DF2. Only bare C atoms and chains become graphite, so any other fragments can jam the face, and delay that by over 100 K.", "rev-vdW-DF2": 323.0, "r²SCAN+rVV10": 323.0, "optB88-vdW": 323.0, "RPBE": 323.0}, {"member": "Ir(EtCp)(chd)", "note": "Perhaps lower in rev-vdW-DF2, r²SCAN+rVV10, optB88-vdW and RPBE. At 525 to 575 °C in rev-vdW-DF2 the deposit rises in step with the precursor's dose, though the precursor alone deposits almost nothing. That run has only the shared steps, and may crowd the precursor's own O, N or Si differently, so either result may be false. In the model all sites are alike, and each fragment and top has the best place that was found, so on this face every site can act as the step's edge, and the terraces have no paths of their own. As the precursor lands, a ligand already lets go of much of its hold on the metal, so its binding includes that, and its first barriers aren't those of the whole molecule. Whether a search finds such a form is partly chance, and can make similar precursors' binding differ by over 2 eV. The precursor's carbon has no sink in the model's main runs, so any that stays shuts the face, and limits the growth by assumption. A lack of deposition by the precursor alone, or a window's upper end, is therefore no sign that it's stable. In the other limit, if its carbon can also become graphite with no barrier, which may be too easy, the precursor alone first goes on depositing at 50 °C in rev-vdW-DF2. Only bare C atoms and chains become graphite, so any other fragments can jam the face, and delay that by over 100 K.", "rev-vdW-DF2": 323.0, "r²SCAN+rVV10": 323.0, "optB88-vdW": 323.0, "RPBE": 323.0}, {"member": "Ir(EtCp)(cod)", "note": "Perhaps lower in rev-vdW-DF2, r²SCAN+rVV10, optB88-vdW and RPBE. In the model all sites are alike, and each fragment and top has the best place that was found, so on this face every site can act as the step's edge, and the terraces have no paths of their own. As the precursor lands, a ligand already lets go of much of its hold on the metal, so its binding includes that, and its first barriers aren't those of the whole molecule. Whether a search finds such a form is partly chance, and can make similar precursors' binding differ by over 2 eV. The precursor's carbon has no sink in the model's main runs, so any that stays shuts the face, and limits the growth by assumption. A lack of deposition by the precursor alone, or a window's upper end, is therefore no sign that it's stable. In the other limit, if its carbon can also become graphite with no barrier, which may be too easy, the precursor alone first goes on depositing at 375 °C in rev-vdW-DF2. Only bare C atoms and chains become graphite, so any other fragments can jam the face, and delay that by over 100 K.", "rev-vdW-DF2": 323.0, "r²SCAN+rVV10": 323.0, "optB88-vdW": 323.0, "RPBE": 323.0}, {"member": "Ir(MeCp)(chd)", "note": "Perhaps lower in rev-vdW-DF2, r²SCAN+rVV10, optB88-vdW and RPBE. At 575 °C in r²SCAN+rVV10 the deposit rises in step with the precursor's dose, though the precursor alone deposits almost nothing. That run has only the shared steps, and may crowd the precursor's own O, N or Si differently, so either result may be false. In the model all sites are alike, and each fragment and top has the best place that was found, so on this face every site can act as the step's edge, and the terraces have no paths of their own. As the precursor lands, a ligand already lets go of much of its hold on the metal, so its binding includes that, and its first barriers aren't those of the whole molecule. Whether a search finds such a form is partly chance, and can make similar precursors' binding differ by over 2 eV. The precursor's carbon has no sink in the model's main runs, so any that stays shuts the face, and limits the growth by assumption. A lack of deposition by the precursor alone, or a window's upper end, is therefore no sign that it's stable. In the other limit, if its carbon can also become graphite with no barrier, which may be too easy, the precursor alone first goes on depositing at 75 °C in rev-vdW-DF2. Only bare C atoms and chains become graphite, so any other fragments can jam the face, and delay that by over 100 K.", "rev-vdW-DF2": 323.0, "r²SCAN+rVV10": 323.0, "optB88-vdW": 323.0, "RPBE": 323.0}, {"member": "Ir(MeCp)(cod)", "note": "Perhaps lower in rev-vdW-DF2, r²SCAN+rVV10, optB88-vdW and RPBE. In the model all sites are alike, and each fragment and top has the best place that was found, so on this face every site can act as the step's edge, and the terraces have no paths of their own. As the precursor lands, a ligand already lets go of much of its hold on the metal, so its binding includes that, and its first barriers aren't those of the whole molecule. Whether a search finds such a form is partly chance, and can make similar precursors' binding differ by over 2 eV. The precursor's carbon has no sink in the model's main runs, so any that stays shuts the face, and limits the growth by assumption. A lack of deposition by the precursor alone, or a window's upper end, is therefore no sign that it's stable. In the other limit, if its carbon can also become graphite with no barrier, which may be too easy, the precursor alone first goes on depositing at 375 °C in rev-vdW-DF2. Only bare C atoms and chains become graphite, so any other fragments can jam the face, and delay that by over 100 K.", "rev-vdW-DF2": 323.0, "r²SCAN+rVV10": 323.0, "optB88-vdW": 323.0, "RPBE": 323.0}, {"member": "Ir(acac)(CO)2", "note": "Perhaps lower in rev-vdW-DF2, r²SCAN+rVV10, optB88-vdW and RPBE. In the model all sites are alike, and each fragment and top has the best place that was found, so on this face every site can act as the step's edge, and the terraces have no paths of their own. As the precursor lands, a ligand already lets go of much of its hold on the metal, so its binding includes that, and its first barriers aren't those of the whole molecule. Whether a search finds such a form is partly chance, and can make similar precursors' binding differ by over 2 eV. The precursor's carbon has no sink in the model's main runs, so any that stays shuts the face, and limits the growth by assumption. A lack of deposition by the precursor alone, or a window's upper end, is therefore no sign that it's stable. In the other limit, if its carbon can also become graphite with no barrier, which may be too easy, the precursor alone first goes on depositing at 200 °C in rev-vdW-DF2. Only bare C atoms and chains become graphite, so any other fragments can jam the face, and delay that by over 100 K.", "rev-vdW-DF2": 323.0, "r²SCAN+rVV10": 323.0, "optB88-vdW": 323.0, "RPBE": 323.0}, {"member": "Ir(acac)3", "note": "None up to 923 K in RPBE. Perhaps lower in rev-vdW-DF2, r²SCAN+rVV10 and optB88-vdW. In the model all sites are alike, and each fragment and top has the best place that was found, so on this face every site can act as the step's edge, and the terraces have no paths of their own. The precursor's carbon has no sink in the model's main runs, so any that stays shuts the face, and limits the growth by assumption. A lack of deposition by the precursor alone, or a window's upper end, is therefore no sign that it's stable. In the other limit, if its carbon can also become graphite with no barrier, which may be too easy, the precursor alone first goes on depositing at 250 °C in rev-vdW-DF2. Only bare C atoms and chains become graphite, so any other fragments can jam the face, and delay that by over 100 K.", "rev-vdW-DF2": 323.0, "r²SCAN+rVV10": 323.0, "optB88-vdW": 323.0}, {"member": "Ir(cod)Cp", "note": "Perhaps lower in rev-vdW-DF2, r²SCAN+rVV10, optB88-vdW and RPBE. In the model all sites are alike, and each fragment and top has the best place that was found, so on this face every site can act as the step's edge, and the terraces have no paths of their own. As the precursor lands, a ligand already lets go of much of its hold on the metal, so its binding includes that, and its first barriers aren't those of the whole molecule. Whether a search finds such a form is partly chance, and can make similar precursors' binding differ by over 2 eV. The precursor's carbon has no sink in the model's main runs, so any that stays shuts the face, and limits the growth by assumption. A lack of deposition by the precursor alone, or a window's upper end, is therefore no sign that it's stable. In the other limit, if its carbon can also become graphite with no barrier, which may be too easy, the precursor alone first goes on depositing at 400 °C in rev-vdW-DF2. Only bare C atoms and chains become graphite, so any other fragments can jam the face, and delay that by over 100 K.", "rev-vdW-DF2": 323.0, "r²SCAN+rVV10": 323.0, "optB88-vdW": 323.0, "RPBE": 323.0}, {"member": "Ir(hfac)(CO)2", "note": "Perhaps lower in rev-vdW-DF2, r²SCAN+rVV10, optB88-vdW and RPBE. In the model all sites are alike, and each fragment and top has the best place that was found, so on this face every site can act as the step's edge, and the terraces have no paths of their own. As the precursor lands, a ligand already lets go of much of its hold on the metal, so its binding includes that, and its first barriers aren't those of the whole molecule. Whether a search finds such a form is partly chance, and can make similar precursors' binding differ by over 2 eV. The precursor's carbon has no sink in the model's main runs, so any that stays shuts the face, and limits the growth by assumption. A lack of deposition by the precursor alone, or a window's upper end, is therefore no sign that it's stable. In the other limit, if its carbon can also become graphite with no barrier, which may be too easy, the precursor alone still stops up to 650 °C in rev-vdW-DF2. Other residues, or fragments that don't reach bare C, can still shut the face, so that is no sign of stability either.", "rev-vdW-DF2": 323.0, "r²SCAN+rVV10": 323.0, "optB88-vdW": 323.0, "RPBE": 323.0}, {"member": "IrCp(CO)2", "note": "Perhaps lower in rev-vdW-DF2, r²SCAN+rVV10, optB88-vdW and RPBE. In the model all sites are alike, and each fragment and top has the best place that was found, so on this face every site can act as the step's edge, and the terraces have no paths of their own. As the precursor lands, a ligand already lets go of much of its hold on the metal, so its binding includes that, and its first barriers aren't those of the whole molecule. Whether a search finds such a form is partly chance, and can make similar precursors' binding differ by over 2 eV. The precursor's carbon has no sink in the model's main runs, so any that stays shuts the face, and limits the growth by assumption. A lack of deposition by the precursor alone, or a window's upper end, is therefore no sign that it's stable. In the other limit, if its carbon can also become graphite with no barrier, which may be too easy, the precursor alone first goes on depositing at 425 °C in rev-vdW-DF2. Only bare C atoms and chains become graphite, so any other fragments can jam the face, and delay that by over 100 K.", "rev-vdW-DF2": 323.0, "r²SCAN+rVV10": 323.0, "optB88-vdW": 323.0, "RPBE": 323.0}], "agreement": {"all methods but RPBE": {"on_each_member's_sign": {"agree": 14, "disagree": 0}, "on_each_pair's_order": {"agree": 0, "disagree": 0, "too_close_to_tell": 91}}, "all methods": {"on_each_member's_sign": {"agree": 14, "disagree": 0}, "on_each_pair's_order": {"agree": 0, "disagree": 0, "too_close_to_tell": 91}}, "r²SCAN+rVV10 against rev-vdW-DF2": {"on_each_member's_sign": {"agree": 14, "disagree": 0}, "on_each_pair's_order": {"agree": 0, "disagree": 0, "too_close_to_tell": 91}, "mean_difference": -1.79, "mean_absolute_difference_as_percent_of_the_mean_size": 0.5, "mean_absolute_difference_in_changes_between_members_as_percent_of_their_mean_size": null}, "optB88-vdW against rev-vdW-DF2": {"on_each_member's_sign": {"agree": 14, "disagree": 0}, "on_each_pair's_order": {"agree": 13, "disagree": 0, "too_close_to_tell": 78}, "mean_difference": 1.79, "mean_absolute_difference_as_percent_of_the_mean_size": 0.5, "mean_absolute_difference_in_changes_between_members_as_percent_of_their_mean_size": null}, "RPBE against rev-vdW-DF2": {"on_each_member's_sign": {"agree": 13, "disagree": 0}, "on_each_pair's_order": {"agree": 0, "disagree": 0, "too_close_to_tell": 78}, "mean_difference": -3.85, "mean_absolute_difference_as_percent_of_the_mean_size": 1.2, "mean_absolute_difference_in_changes_between_members_as_percent_of_their_mean_size": null}}}, {"quantity": "the lowest temperature at which the precursor by itself goes on depositing if its carbon can also become graphite with no barrier, in K", "methods_and_checks": ["Our own mean-field simulations of thermal ALD on one face of the film, every 25 °C from 50 to 650 °C, with rate constants from plane-wave DFT: rev-vdW-DF2's structures and vibrations, and each functional's single points. Doses are 10 Pa of the precursor for 2 s and 100 Pa of each co-reactant for 10 s. optB88-vdW is close kin to rev-vdW-DF2, and RPBE has no dispersion, which can give a molecule a false barrier to landing. The model has only the film's own surface and buries free carbon only where a quantity says so, so it can miss the decomposition that ends a real window. It assumes that by-products never return, so that an uphill cycle can run, that a dose of Si or B limits itself, and that just one layer of a compound film can react in a cycle, and mixes freely. It also assumes that H and a co-reactant's own species don't crowd the precursor's, though in DFT's layers they do. Many windows rest on that, so a note gives rev-vdW-DF2's value with shared crowding where it differs. Each cycle has its own list of steps, whose choice can change a carbon-bearing precursor's growth hundreds of times, and decide whether there is any. A full layer can jam, since a step's products need their whole size in it, which can give a false lack of growth. Growth can be very sensitive to those sizes: making one residue 7% smaller cut one cycle's a hundredfold, and giving fragments that differ only in H their own sizes, in place of one, moved some onsets by over 200 K, in several functionals alike. Growth counts as the film's where it's near its composition, the precursor doesn't go on depositing with its residues, and no one foreign solid stays favoured, with over one atom a nm² of its foreign elements on the face, through all the doses (in unlimited growth, the precursor's) of the last cycle, or of most of the last ones where they swing. One usually is after some dose, so a real film may be impure. Growth doesn't count as self-limited where a longer dose of the precursor, or of a co-reactant with Al or Zn, was found to raise the deposit steeply, to several layers. All four functionals put every checked deposition from a halide, a carbonyl or RuO4 too far uphill, by about half of its enthalpy's mean size, so a lack of growth, or etching, may be false even where they agree. This model missed our pass mark against published processes (70% of each outcome right, and temperatures within 50 K, better than guessing their median and 75% in order). So did an earlier version, whose cases guided its changes. It ran at its own doses, on flat faces, and is fitted to no case, but wasn't built blind to any. Growth counted, self-limited or not, at any temperature that the paper tried, unless one foreign solid stayed favoured. The figures are rev-vdW-DF2's. Its new cases are too few for a pass. Of 6 processes that grew the metal, it grew it in 3, but all of those are just old cases with one more dose. In 6 that grew an oxide or a nitride, it grew no metal, but nothing else either. For 7 precursors, its temperatures of decomposition were a mean 219 K from the published ones (42% of the absolute temperature; +162 K with its sign), or 120 K (23%; +40 K) if their carbon can become graphite, against 85 K for guessing their median. Many of the published ones are only upper bounds, and one is disputed. On the old cases, which are no test of the changes, it grew the metal in 19 of the 24 that did (RPBE in 4, and rev-vdW-DF2 in 2 if every adsorbate crowds every other), and wrongly in 3 of the 11 that didn't. It was off by 78 K (16%; +58 K) in 18 lowest reported temperatures of growth, against 47 K for guessing, and by 267 K (50%; +255 K) in 8 of decomposition, or 126 K (24%; +37 K) with graphite, against 86 K. Temperatures outside 50 to 650 °C count as those ends, and without graphite 9 of the 15 precursors didn't decompose below 650 °C. Most of the processes that grew the metal burn the ligands of Ru, Rh or Ir, and none confirms the model's growth from a chloride, or of a silicide or an aluminide. The model also missed our pass mark on published processes for Co, Cu, Ni, Pt, W and four nitrides, with no silicide or aluminide among them. They were listed beforehand, but the model was then changed after runs on closely related cycles, and a few weren't calculated. In rev-vdW-DF2 it grew the metal in 13 of 15 that did (7 if every adsorbate crowds every other, and 4 in RPBE), though two of those were only a Cu precursor's own decomposition. The count stayed at 13 until more of nitrogen's steps were added, which made it 14, but that came after these results had been seen, so the gain is no test. It grew the metal in just 2 of 12 more that had been set aside as poorer tests. It grew a conducting nitride in 2 of 10 that did, and only from 450 °C. Of 28 that gave an oxide, another nitride or nothing, it wrongly grew the conductor in 11 (4 with that crowding), and nothing in 14. With O₂ or O₃ as the only co-reactant, all 12 processes of Co, Cu, Ni and W really gave oxides, but it gave the metal in 7. It was off by a mean 122 K (23% of the absolute temperature; +89 K with its sign) in 11 lowest reported temperatures of growth, most of all on the nitrides, against 79 K for guessing their median. In 11 temperatures of decomposition, many only bounds and none on Cu or Ni, it was off by 264 K (51%; +264 K), or 135 K (26%; +84 K) with graphite, against 66 K. Those figures count as 650 °C the 2 that didn't grow below that, and the 7 that didn't decompose (1 with graphite)."], "members": [{"member": "Ir(C2H4)2(acac)", "note": "In the model all sites are alike, and each fragment and top has the best place that was found, so on this face every site can act as the step's edge, and the terraces have no paths of their own. The precursor's carbon has no sink in the model's main runs, so any that stays shuts the face, and limits the growth by assumption. A lack of deposition by the precursor alone, or a window's upper end, is therefore no sign that it's stable. In the other limit, if its carbon can also become graphite with no barrier, which may be too easy, the precursor alone first goes on depositing at 200 °C in rev-vdW-DF2. Only bare C atoms and chains become graphite, so any other fragments can jam the face, and delay that by over 100 K.", "rev-vdW-DF2": 473.0, "r²SCAN+rVV10": 498.0, "optB88-vdW": 498.0, "RPBE": 573.0}, {"member": "Ir(C2H4)2Cp", "note": "Perhaps lower in r²SCAN+rVV10. In the model all sites are alike, and each fragment and top has the best place that was found, so on this face every site can act as the step's edge, and the terraces have no paths of their own. As the precursor lands, a ligand already lets go of much of its hold on the metal, so its binding includes that, and its first barriers aren't those of the whole molecule. Whether a search finds such a form is partly chance, and can make similar precursors' binding differ by over 2 eV. The precursor's carbon has no sink in the model's main runs, so any that stays shuts the face, and limits the growth by assumption. A lack of deposition by the precursor alone, or a window's upper end, is therefore no sign that it's stable. In the other limit, if its carbon can also become graphite with no barrier, which may be too easy, the precursor alone first goes on depositing at 400 °C in rev-vdW-DF2. Only bare C atoms and chains become graphite, so any other fragments can jam the face, and delay that by over 100 K.", "r²SCAN+rVV10": 323.0}, {"member": "Ir(CH2CHCH2)(CO)3", "note": "Perhaps lower in rev-vdW-DF2 and optB88-vdW. With shared crowding, 348 K. In the model all sites are alike, and each fragment and top has the best place that was found, so on this face every site can act as the step's edge, and the terraces have no paths of their own. As the precursor lands, a ligand already lets go of much of its hold on the metal, so its binding includes that, and its first barriers aren't those of the whole molecule. Whether a search finds such a form is partly chance, and can make similar precursors' binding differ by over 2 eV. The precursor's carbon has no sink in the model's main runs, so any that stays shuts the face, and limits the growth by assumption. A lack of deposition by the precursor alone, or a window's upper end, is therefore no sign that it's stable. In the other limit, if its carbon can also become graphite with no barrier, which may be too easy, the precursor alone first goes on depositing at 50 °C in rev-vdW-DF2. Only bare C atoms and chains become graphite, so any other fragments can jam the face, and delay that by over 100 K.", "rev-vdW-DF2": 323.0, "r²SCAN+rVV10": 348.0, "optB88-vdW": 323.0, "RPBE": 498.0}, {"member": "Ir(CH2CHCH2)3", "note": "Perhaps lower in rev-vdW-DF2, r²SCAN+rVV10 and optB88-vdW. In the model all sites are alike, and each fragment and top has the best place that was found, so on this face every site can act as the step's edge, and the terraces have no paths of their own. As the precursor lands, a ligand already lets go of much of its hold on the metal, so its binding includes that, and its first barriers aren't those of the whole molecule. Whether a search finds such a form is partly chance, and can make similar precursors' binding differ by over 2 eV. The precursor's carbon has no sink in the model's main runs, so any that stays shuts the face, and limits the growth by assumption. A lack of deposition by the precursor alone, or a window's upper end, is therefore no sign that it's stable. In the other limit, if its carbon can also become graphite with no barrier, which may be too easy, the precursor alone first goes on depositing at 50 °C in rev-vdW-DF2. Only bare C atoms and chains become graphite, so any other fragments can jam the face, and delay that by over 100 K.", "rev-vdW-DF2": 323.0, "r²SCAN+rVV10": 323.0, "optB88-vdW": 323.0, "RPBE": 523.0}, {"member": "Ir(CH2CHCHCH2)Cp", "note": "In the model all sites are alike, and each fragment and top has the best place that was found, so on this face every site can act as the step's edge, and the terraces have no paths of their own. As the precursor lands, a ligand already lets go of much of its hold on the metal, so its binding includes that, and its first barriers aren't those of the whole molecule. Whether a search finds such a form is partly chance, and can make similar precursors' binding differ by over 2 eV. The precursor's carbon has no sink in the model's main runs, so any that stays shuts the face, and limits the growth by assumption. A lack of deposition by the precursor alone, or a window's upper end, is therefore no sign that it's stable. In the other limit, if its carbon can also become graphite with no barrier, which may be too easy, the precursor alone first goes on depositing at 375 °C in rev-vdW-DF2. Only bare C atoms and chains become graphite, so any other fragments can jam the face, and delay that by over 100 K.", "rev-vdW-DF2": 648.0, "RPBE": 548.0}, {"member": "Ir(EtCp)(chd)", "note": "Perhaps lower in rev-vdW-DF2 and optB88-vdW. At 525 to 575 °C in rev-vdW-DF2 the deposit rises in step with the precursor's dose, though the precursor alone deposits almost nothing. That run has only the shared steps, and may crowd the precursor's own O, N or Si differently, so either result may be false. In the model all sites are alike, and each fragment and top has the best place that was found, so on this face every site can act as the step's edge, and the terraces have no paths of their own. As the precursor lands, a ligand already lets go of much of its hold on the metal, so its binding includes that, and its first barriers aren't those of the whole molecule. Whether a search finds such a form is partly chance, and can make similar precursors' binding differ by over 2 eV. The precursor's carbon has no sink in the model's main runs, so any that stays shuts the face, and limits the growth by assumption. A lack of deposition by the precursor alone, or a window's upper end, is therefore no sign that it's stable. In the other limit, if its carbon can also become graphite with no barrier, which may be too easy, the precursor alone first goes on depositing at 50 °C in rev-vdW-DF2. Only bare C atoms and chains become graphite, so any other fragments can jam the face, and delay that by over 100 K.", "rev-vdW-DF2": 323.0, "r²SCAN+rVV10": 748.0, "optB88-vdW": 323.0, "RPBE": 398.0}, {"member": "Ir(EtCp)(cod)", "note": "In the model all sites are alike, and each fragment and top has the best place that was found, so on this face every site can act as the step's edge, and the terraces have no paths of their own. As the precursor lands, a ligand already lets go of much of its hold on the metal, so its binding includes that, and its first barriers aren't those of the whole molecule. Whether a search finds such a form is partly chance, and can make similar precursors' binding differ by over 2 eV. The precursor's carbon has no sink in the model's main runs, so any that stays shuts the face, and limits the growth by assumption. A lack of deposition by the precursor alone, or a window's upper end, is therefore no sign that it's stable. In the other limit, if its carbon can also become graphite with no barrier, which may be too easy, the precursor alone first goes on depositing at 375 °C in rev-vdW-DF2. Only bare C atoms and chains become graphite, so any other fragments can jam the face, and delay that by over 100 K.", "rev-vdW-DF2": 648.0}, {"member": "Ir(MeCp)(chd)", "note": "At 575 °C in r²SCAN+rVV10 the deposit rises in step with the precursor's dose, though the precursor alone deposits almost nothing. That run has only the shared steps, and may crowd the precursor's own O, N or Si differently, so either result may be false. In the model all sites are alike, and each fragment and top has the best place that was found, so on this face every site can act as the step's edge, and the terraces have no paths of their own. As the precursor lands, a ligand already lets go of much of its hold on the metal, so its binding includes that, and its first barriers aren't those of the whole molecule. Whether a search finds such a form is partly chance, and can make similar precursors' binding differ by over 2 eV. The precursor's carbon has no sink in the model's main runs, so any that stays shuts the face, and limits the growth by assumption. A lack of deposition by the precursor alone, or a window's upper end, is therefore no sign that it's stable. In the other limit, if its carbon can also become graphite with no barrier, which may be too easy, the precursor alone first goes on depositing at 75 °C in rev-vdW-DF2. Only bare C atoms and chains become graphite, so any other fragments can jam the face, and delay that by over 100 K.", "rev-vdW-DF2": 348.0, "r²SCAN+rVV10": 373.0, "optB88-vdW": 348.0, "RPBE": 498.0}, {"member": "Ir(MeCp)(cod)", "note": "In the model all sites are alike, and each fragment and top has the best place that was found, so on this face every site can act as the step's edge, and the terraces have no paths of their own. As the precursor lands, a ligand already lets go of much of its hold on the metal, so its binding includes that, and its first barriers aren't those of the whole molecule. Whether a search finds such a form is partly chance, and can make similar precursors' binding differ by over 2 eV. The precursor's carbon has no sink in the model's main runs, so any that stays shuts the face, and limits the growth by assumption. A lack of deposition by the precursor alone, or a window's upper end, is therefore no sign that it's stable. In the other limit, if its carbon can also become graphite with no barrier, which may be too easy, the precursor alone first goes on depositing at 375 °C in rev-vdW-DF2. Only bare C atoms and chains become graphite, so any other fragments can jam the face, and delay that by over 100 K.", "rev-vdW-DF2": 648.0, "optB88-vdW": 648.0, "RPBE": 548.0}, {"member": "Ir(acac)(CO)2", "note": "In the model all sites are alike, and each fragment and top has the best place that was found, so on this face every site can act as the step's edge, and the terraces have no paths of their own. As the precursor lands, a ligand already lets go of much of its hold on the metal, so its binding includes that, and its first barriers aren't those of the whole molecule. Whether a search finds such a form is partly chance, and can make similar precursors' binding differ by over 2 eV. The precursor's carbon has no sink in the model's main runs, so any that stays shuts the face, and limits the growth by assumption. A lack of deposition by the precursor alone, or a window's upper end, is therefore no sign that it's stable. In the other limit, if its carbon can also become graphite with no barrier, which may be too easy, the precursor alone first goes on depositing at 200 °C in rev-vdW-DF2. Only bare C atoms and chains become graphite, so any other fragments can jam the face, and delay that by over 100 K.", "rev-vdW-DF2": 473.0, "r²SCAN+rVV10": 498.0, "optB88-vdW": 498.0, "RPBE": 448.0}, {"member": "Ir(acac)3", "note": "No temperature can be given in RPBE. In the model all sites are alike, and each fragment and top has the best place that was found, so on this face every site can act as the step's edge, and the terraces have no paths of their own. The precursor's carbon has no sink in the model's main runs, so any that stays shuts the face, and limits the growth by assumption. A lack of deposition by the precursor alone, or a window's upper end, is therefore no sign that it's stable. In the other limit, if its carbon can also become graphite with no barrier, which may be too easy, the precursor alone first goes on depositing at 250 °C in rev-vdW-DF2. Only bare C atoms and chains become graphite, so any other fragments can jam the face, and delay that by over 100 K.", "rev-vdW-DF2": 523.0, "r²SCAN+rVV10": 548.0, "optB88-vdW": 498.0}, {"member": "Ir(cod)Cp", "note": "With shared crowding, 648 K. In the model all sites are alike, and each fragment and top has the best place that was found, so on this face every site can act as the step's edge, and the terraces have no paths of their own. As the precursor lands, a ligand already lets go of much of its hold on the metal, so its binding includes that, and its first barriers aren't those of the whole molecule. Whether a search finds such a form is partly chance, and can make similar precursors' binding differ by over 2 eV. The precursor's carbon has no sink in the model's main runs, so any that stays shuts the face, and limits the growth by assumption. A lack of deposition by the precursor alone, or a window's upper end, is therefore no sign that it's stable. In the other limit, if its carbon can also become graphite with no barrier, which may be too easy, the precursor alone first goes on depositing at 400 °C in rev-vdW-DF2. Only bare C atoms and chains become graphite, so any other fragments can jam the face, and delay that by over 100 K.", "RPBE": 573.0}, {"member": "Ir(hfac)(CO)2", "note": "No temperature can be given in rev-vdW-DF2, optB88-vdW and RPBE. In the model all sites are alike, and each fragment and top has the best place that was found, so on this face every site can act as the step's edge, and the terraces have no paths of their own. As the precursor lands, a ligand already lets go of much of its hold on the metal, so its binding includes that, and its first barriers aren't those of the whole molecule. Whether a search finds such a form is partly chance, and can make similar precursors' binding differ by over 2 eV. The precursor's carbon has no sink in the model's main runs, so any that stays shuts the face, and limits the growth by assumption. A lack of deposition by the precursor alone, or a window's upper end, is therefore no sign that it's stable. In the other limit, if its carbon can also become graphite with no barrier, which may be too easy, the precursor alone still stops up to 650 °C in rev-vdW-DF2. Other residues, or fragments that don't reach bare C, can still shut the face, so that is no sign of stability either.", "r²SCAN+rVV10": 923.0}, {"member": "IrCp(CO)2", "note": "In the model all sites are alike, and each fragment and top has the best place that was found, so on this face every site can act as the step's edge, and the terraces have no paths of their own. As the precursor lands, a ligand already lets go of much of its hold on the metal, so its binding includes that, and its first barriers aren't those of the whole molecule. Whether a search finds such a form is partly chance, and can make similar precursors' binding differ by over 2 eV. The precursor's carbon has no sink in the model's main runs, so any that stays shuts the face, and limits the growth by assumption. A lack of deposition by the precursor alone, or a window's upper end, is therefore no sign that it's stable. In the other limit, if its carbon can also become graphite with no barrier, which may be too easy, the precursor alone first goes on depositing at 425 °C in rev-vdW-DF2. Only bare C atoms and chains become graphite, so any other fragments can jam the face, and delay that by over 100 K.", "rev-vdW-DF2": 698.0, "r²SCAN+rVV10": 698.0, "optB88-vdW": 698.0, "RPBE": 648.0}]}, {"quantity": "the width of the film's window of self-limited growth up to 400 °C, in K (25 for each temperature in it)", "methods_and_checks": ["Our own mean-field simulations of thermal ALD on one face of the film, every 25 °C from 50 to 650 °C, with rate constants from plane-wave DFT: rev-vdW-DF2's structures and vibrations, and each functional's single points. Doses are 10 Pa of the precursor for 2 s and 100 Pa of each co-reactant for 10 s. optB88-vdW is close kin to rev-vdW-DF2, and RPBE has no dispersion, which can give a molecule a false barrier to landing. The model has only the film's own surface and buries free carbon only where a quantity says so, so it can miss the decomposition that ends a real window. It assumes that by-products never return, so that an uphill cycle can run, that a dose of Si or B limits itself, and that just one layer of a compound film can react in a cycle, and mixes freely. It also assumes that H and a co-reactant's own species don't crowd the precursor's, though in DFT's layers they do. Many windows rest on that, so a note gives rev-vdW-DF2's value with shared crowding where it differs. Each cycle has its own list of steps, whose choice can change a carbon-bearing precursor's growth hundreds of times, and decide whether there is any. A full layer can jam, since a step's products need their whole size in it, which can give a false lack of growth. Growth can be very sensitive to those sizes: making one residue 7% smaller cut one cycle's a hundredfold, and giving fragments that differ only in H their own sizes, in place of one, moved some onsets by over 200 K, in several functionals alike. Growth counts as the film's where it's near its composition, the precursor doesn't go on depositing with its residues, and no one foreign solid stays favoured, with over one atom a nm² of its foreign elements on the face, through all the doses (in unlimited growth, the precursor's) of the last cycle, or of most of the last ones where they swing. One usually is after some dose, so a real film may be impure. Growth doesn't count as self-limited where a longer dose of the precursor, or of a co-reactant with Al or Zn, was found to raise the deposit steeply, to several layers. All four functionals put every checked deposition from a halide, a carbonyl or RuO4 too far uphill, by about half of its enthalpy's mean size, so a lack of growth, or etching, may be false even where they agree. This model missed our pass mark against published processes (70% of each outcome right, and temperatures within 50 K, better than guessing their median and 75% in order). So did an earlier version, whose cases guided its changes. It ran at its own doses, on flat faces, and is fitted to no case, but wasn't built blind to any. Growth counted, self-limited or not, at any temperature that the paper tried, unless one foreign solid stayed favoured. The figures are rev-vdW-DF2's. Its new cases are too few for a pass. Of 6 processes that grew the metal, it grew it in 3, but all of those are just old cases with one more dose. In 6 that grew an oxide or a nitride, it grew no metal, but nothing else either. For 7 precursors, its temperatures of decomposition were a mean 219 K from the published ones (42% of the absolute temperature; +162 K with its sign), or 120 K (23%; +40 K) if their carbon can become graphite, against 85 K for guessing their median. Many of the published ones are only upper bounds, and one is disputed. On the old cases, which are no test of the changes, it grew the metal in 19 of the 24 that did (RPBE in 4, and rev-vdW-DF2 in 2 if every adsorbate crowds every other), and wrongly in 3 of the 11 that didn't. It was off by 78 K (16%; +58 K) in 18 lowest reported temperatures of growth, against 47 K for guessing, and by 267 K (50%; +255 K) in 8 of decomposition, or 126 K (24%; +37 K) with graphite, against 86 K. Temperatures outside 50 to 650 °C count as those ends, and without graphite 9 of the 15 precursors didn't decompose below 650 °C. Most of the processes that grew the metal burn the ligands of Ru, Rh or Ir, and none confirms the model's growth from a chloride, or of a silicide or an aluminide. The model also missed our pass mark on published processes for Co, Cu, Ni, Pt, W and four nitrides, with no silicide or aluminide among them. They were listed beforehand, but the model was then changed after runs on closely related cycles, and a few weren't calculated. In rev-vdW-DF2 it grew the metal in 13 of 15 that did (7 if every adsorbate crowds every other, and 4 in RPBE), though two of those were only a Cu precursor's own decomposition. The count stayed at 13 until more of nitrogen's steps were added, which made it 14, but that came after these results had been seen, so the gain is no test. It grew the metal in just 2 of 12 more that had been set aside as poorer tests. It grew a conducting nitride in 2 of 10 that did, and only from 450 °C. Of 28 that gave an oxide, another nitride or nothing, it wrongly grew the conductor in 11 (4 with that crowding), and nothing in 14. With O₂ or O₃ as the only co-reactant, all 12 processes of Co, Cu, Ni and W really gave oxides, but it gave the metal in 7. It was off by a mean 122 K (23% of the absolute temperature; +89 K with its sign) in 11 lowest reported temperatures of growth, most of all on the nitrides, against 79 K for guessing their median. In 11 temperatures of decomposition, many only bounds and none on Cu or Ni, it was off by 264 K (51%; +264 K), or 135 K (26%; +84 K) with graphite, against 66 K. Those figures count as 650 °C the 2 that didn't grow below that, and the 7 that didn't decompose (1 with graphite)."], "members": [{"member": "Ir(C2H4)2(acac)", "note": "With shared crowding, 125 K. The precursor's own deposition leaves 0 K of rev-vdW-DF2's window if its carbon can also become graphite with no barrier. At 375 °C rev-vdW-DF2 favours solid C after Ir(C2H4)2(acac), by 1.08 eV an atom. The model keeps such atoms on top, for another dose to remove, so a real film may be less pure, or that solid. In the model all sites are alike, and each fragment and top has the best place that was found, so on this face every site can act as the step's edge, and the terraces have no paths of their own. The precursor's carbon has no sink in the model's main runs, so any that stays shuts the face, and limits the growth by assumption. A lack of deposition by the precursor alone, or a window's upper end, is therefore no sign that it's stable. In the other limit, if its carbon can also become graphite with no barrier, which may be too easy, the precursor alone first goes on depositing at 200 °C in rev-vdW-DF2. Only bare C atoms and chains become graphite, so any other fragments can jam the face, and delay that by over 100 K.", "rev-vdW-DF2": 100.0, "r²SCAN+rVV10": 50.0, "optB88-vdW": 100.0, "RPBE": 150.0}, {"member": "Ir(C2H4)2Cp", "note": "With shared crowding, 0 K. The precursor's own deposition leaves 50 K of rev-vdW-DF2's window if its carbon can also become graphite with no barrier. At 375 °C rev-vdW-DF2 favours solid C after Ir(C2H4)2Cp, by 1.12 eV an atom. The model keeps such atoms on top, for another dose to remove, so a real film may be less pure, or that solid. In the model all sites are alike, and each fragment and top has the best place that was found, so on this face every site can act as the step's edge, and the terraces have no paths of their own. As the precursor lands, a ligand already lets go of much of its hold on the metal, so its binding includes that, and its first barriers aren't those of the whole molecule. Whether a search finds such a form is partly chance, and can make similar precursors' binding differ by over 2 eV. The precursor's carbon has no sink in the model's main runs, so any that stays shuts the face, and limits the growth by assumption. A lack of deposition by the precursor alone, or a window's upper end, is therefore no sign that it's stable. In the other limit, if its carbon can also become graphite with no barrier, which may be too easy, the precursor alone first goes on depositing at 400 °C in rev-vdW-DF2. Only bare C atoms and chains become graphite, so any other fragments can jam the face, and delay that by over 100 K. ", "optB88-vdW": 100.0, "RPBE": 200.0}, {"member": "Ir(CH2CHCH2)(CO)3", "note": "In the model all sites are alike, and each fragment and top has the best place that was found, so on this face every site can act as the step's edge, and the terraces have no paths of their own. As the precursor lands, a ligand already lets go of much of its hold on the metal, so its binding includes that, and its first barriers aren't those of the whole molecule. Whether a search finds such a form is partly chance, and can make similar precursors' binding differ by over 2 eV. The precursor's carbon has no sink in the model's main runs, so any that stays shuts the face, and limits the growth by assumption. A lack of deposition by the precursor alone, or a window's upper end, is therefore no sign that it's stable. In the other limit, if its carbon can also become graphite with no barrier, which may be too easy, the precursor alone first goes on depositing at 50 °C in rev-vdW-DF2. Only bare C atoms and chains become graphite, so any other fragments can jam the face, and delay that by over 100 K. Only thresholds tell the two apart, so it may still rise in step with the dose. At 250 °C in RPBE the cycles don't settle, but swing, and their mean is given. Such swings need the model's uniform layer, and may not be real.", "rev-vdW-DF2": 0.0, "r²SCAN+rVV10": 0.0, "optB88-vdW": 0.0, "RPBE": 175.0}, {"member": "Ir(CH2CHCH2)3", "note": "In the model all sites are alike, and each fragment and top has the best place that was found, so on this face every site can act as the step's edge, and the terraces have no paths of their own. As the precursor lands, a ligand already lets go of much of its hold on the metal, so its binding includes that, and its first barriers aren't those of the whole molecule. Whether a search finds such a form is partly chance, and can make similar precursors' binding differ by over 2 eV. The precursor's carbon has no sink in the model's main runs, so any that stays shuts the face, and limits the growth by assumption. A lack of deposition by the precursor alone, or a window's upper end, is therefore no sign that it's stable. In the other limit, if its carbon can also become graphite with no barrier, which may be too easy, the precursor alone first goes on depositing at 50 °C in rev-vdW-DF2. Only bare C atoms and chains become graphite, so any other fragments can jam the face, and delay that by over 100 K. Growth counts as self-limited at 200 to 275 °C in rev-vdW-DF2; 325 to 350 °C in r²SCAN+rVV10; 100 to 125 and 175 to 250 °C in optB88-vdW, though it's unlimited at a lower temperature. Only thresholds tell the two apart, so it may still rise in step with the dose. ", "rev-vdW-DF2": 0.0, "r²SCAN+rVV10": 0.0, "optB88-vdW": 0.0}, {"member": "Ir(CH2CHCHCH2)Cp", "note": "With shared crowding, 0 K. The precursor's own deposition leaves 25 K of rev-vdW-DF2's window if its carbon can also become graphite with no barrier. At 375 °C rev-vdW-DF2 favours solid C after Ir(CH2CHCHCH2)Cp, by 1.25 eV an atom. The model keeps such atoms on top, for another dose to remove, so a real film may be less pure, or that solid. In the model all sites are alike, and each fragment and top has the best place that was found, so on this face every site can act as the step's edge, and the terraces have no paths of their own. As the precursor lands, a ligand already lets go of much of its hold on the metal, so its binding includes that, and its first barriers aren't those of the whole molecule. Whether a search finds such a form is partly chance, and can make similar precursors' binding differ by over 2 eV. The precursor's carbon has no sink in the model's main runs, so any that stays shuts the face, and limits the growth by assumption. A lack of deposition by the precursor alone, or a window's upper end, is therefore no sign that it's stable. In the other limit, if its carbon can also become graphite with no barrier, which may be too easy, the precursor alone first goes on depositing at 375 °C in rev-vdW-DF2. Only bare C atoms and chains become graphite, so any other fragments can jam the face, and delay that by over 100 K. ", "r²SCAN+rVV10": 50.0, "optB88-vdW": 100.0, "RPBE": 175.0}, {"member": "Ir(EtCp)(chd)", "note": "With shared crowding, 0 K. The precursor's own deposition leaves 25 K of rev-vdW-DF2's window if its carbon can also become graphite with no barrier. At 400 °C rev-vdW-DF2 favours solid C after Ir(EtCp)(chd), by 0.82 eV an atom. The model keeps such atoms on top, for another dose to remove, so a real film may be less pure, or that solid. At 525 to 575 °C in rev-vdW-DF2 the deposit rises in step with the precursor's dose, though the precursor alone deposits almost nothing. That run has only the shared steps, and may crowd the precursor's own O, N or Si differently, so either result may be false. In the model all sites are alike, and each fragment and top has the best place that was found, so on this face every site can act as the step's edge, and the terraces have no paths of their own. As the precursor lands, a ligand already lets go of much of its hold on the metal, so its binding includes that, and its first barriers aren't those of the whole molecule. Whether a search finds such a form is partly chance, and can make similar precursors' binding differ by over 2 eV. The precursor's carbon has no sink in the model's main runs, so any that stays shuts the face, and limits the growth by assumption. A lack of deposition by the precursor alone, or a window's upper end, is therefore no sign that it's stable. In the other limit, if its carbon can also become graphite with no barrier, which may be too easy, the precursor alone first goes on depositing at 50 °C in rev-vdW-DF2. Only bare C atoms and chains become graphite, so any other fragments can jam the face, and delay that by over 100 K. Growth counts as self-limited at 200 to 500 °C in rev-vdW-DF2; 150 to 400 °C in optB88-vdW; 325 to 350 and 475 to 650 °C in RPBE, though it's unlimited at a lower temperature. Only thresholds tell the two apart, so it may still rise in step with the dose.", "rev-vdW-DF2": 50.0, "RPBE": 50.0}, {"member": "Ir(EtCp)(cod)", "note": "With shared crowding, 0 K. The precursor's own deposition leaves 0 K of rev-vdW-DF2's window if its carbon can also become graphite with no barrier. At 400 °C rev-vdW-DF2 favours solid C after Ir(EtCp)(cod), by 0.67 eV an atom. The model keeps such atoms on top, for another dose to remove, so a real film may be less pure, or that solid. In the model all sites are alike, and each fragment and top has the best place that was found, so on this face every site can act as the step's edge, and the terraces have no paths of their own. As the precursor lands, a ligand already lets go of much of its hold on the metal, so its binding includes that, and its first barriers aren't those of the whole molecule. Whether a search finds such a form is partly chance, and can make similar precursors' binding differ by over 2 eV. The precursor's carbon has no sink in the model's main runs, so any that stays shuts the face, and limits the growth by assumption. A lack of deposition by the precursor alone, or a window's upper end, is therefore no sign that it's stable. In the other limit, if its carbon can also become graphite with no barrier, which may be too easy, the precursor alone first goes on depositing at 375 °C in rev-vdW-DF2. Only bare C atoms and chains become graphite, so any other fragments can jam the face, and delay that by over 100 K. At 325 °C in rev-vdW-DF2; 375 °C in r²SCAN+rVV10; 350 °C in optB88-vdW the cycles don't settle, but swing, and their mean is given. Such swings need the model's uniform layer, and may not be real.", "rev-vdW-DF2": 50.0, "optB88-vdW": 50.0, "RPBE": 50.0}, {"member": "Ir(MeCp)(chd)", "note": "With shared crowding, 0 K. The precursor's own deposition leaves 0 K of rev-vdW-DF2's window if its carbon can also become graphite with no barrier. At 375 °C rev-vdW-DF2 favours solid C after Ir(MeCp)(chd), by 0.78 eV an atom. The model keeps such atoms on top, for another dose to remove, so a real film may be less pure, or that solid. At 575 °C in r²SCAN+rVV10 the deposit rises in step with the precursor's dose, though the precursor alone deposits almost nothing. That run has only the shared steps, and may crowd the precursor's own O, N or Si differently, so either result may be false. In the model all sites are alike, and each fragment and top has the best place that was found, so on this face every site can act as the step's edge, and the terraces have no paths of their own. As the precursor lands, a ligand already lets go of much of its hold on the metal, so its binding includes that, and its first barriers aren't those of the whole molecule. Whether a search finds such a form is partly chance, and can make similar precursors' binding differ by over 2 eV. The precursor's carbon has no sink in the model's main runs, so any that stays shuts the face, and limits the growth by assumption. A lack of deposition by the precursor alone, or a window's upper end, is therefore no sign that it's stable. In the other limit, if its carbon can also become graphite with no barrier, which may be too easy, the precursor alone first goes on depositing at 75 °C in rev-vdW-DF2. Only bare C atoms and chains become graphite, so any other fragments can jam the face, and delay that by over 100 K. Only thresholds tell the two apart, so it may still rise in step with the dose. At 325 °C in optB88-vdW the cycles don't settle, but swing, and their mean is given. Such swings need the model's uniform layer, and may not be real.", "optB88-vdW": 0.0}, {"member": "Ir(MeCp)(cod)", "note": "With shared crowding, 0 K. The precursor's own deposition leaves 0 K of rev-vdW-DF2's window if its carbon can also become graphite with no barrier. At 400 °C rev-vdW-DF2 favours solid C after Ir(MeCp)(cod), by 1.09 eV an atom. The model keeps such atoms on top, for another dose to remove, so a real film may be less pure, or that solid. In the model all sites are alike, and each fragment and top has the best place that was found, so on this face every site can act as the step's edge, and the terraces have no paths of their own. As the precursor lands, a ligand already lets go of much of its hold on the metal, so its binding includes that, and its first barriers aren't those of the whole molecule. Whether a search finds such a form is partly chance, and can make similar precursors' binding differ by over 2 eV. The precursor's carbon has no sink in the model's main runs, so any that stays shuts the face, and limits the growth by assumption. A lack of deposition by the precursor alone, or a window's upper end, is therefore no sign that it's stable. In the other limit, if its carbon can also become graphite with no barrier, which may be too easy, the precursor alone first goes on depositing at 375 °C in rev-vdW-DF2. Only bare C atoms and chains become graphite, so any other fragments can jam the face, and delay that by over 100 K. At 350 °C in rev-vdW-DF2; 400 °C in r²SCAN+rVV10; 325 to 375 °C in optB88-vdW the cycles don't settle, but swing, and their mean is given. Such swings need the model's uniform layer, and may not be real.", "rev-vdW-DF2": 50.0, "r²SCAN+rVV10": 0.0, "optB88-vdW": 50.0, "RPBE": 175.0}, {"member": "Ir(acac)(CO)2", "note": "With shared crowding, 125 K. The precursor's own deposition leaves 0 K of rev-vdW-DF2's window if its carbon can also become graphite with no barrier. At 375 °C rev-vdW-DF2 favours solid C after Ir(acac)(CO)2, by 1.12 eV an atom. The model keeps such atoms on top, for another dose to remove, so a real film may be less pure, or that solid. In the model all sites are alike, and each fragment and top has the best place that was found, so on this face every site can act as the step's edge, and the terraces have no paths of their own. As the precursor lands, a ligand already lets go of much of its hold on the metal, so its binding includes that, and its first barriers aren't those of the whole molecule. Whether a search finds such a form is partly chance, and can make similar precursors' binding differ by over 2 eV. The precursor's carbon has no sink in the model's main runs, so any that stays shuts the face, and limits the growth by assumption. A lack of deposition by the precursor alone, or a window's upper end, is therefore no sign that it's stable. In the other limit, if its carbon can also become graphite with no barrier, which may be too easy, the precursor alone first goes on depositing at 200 °C in rev-vdW-DF2. Only bare C atoms and chains become graphite, so any other fragments can jam the face, and delay that by over 100 K.", "rev-vdW-DF2": 100.0, "r²SCAN+rVV10": 50.0, "optB88-vdW": 0.0, "RPBE": 175.0}, {"member": "Ir(acac)3", "note": "With shared crowding, 200 K. The precursor's own deposition leaves 0 K of rev-vdW-DF2's window if its carbon can also become graphite with no barrier. At 375 °C rev-vdW-DF2 favours solid C after Ir(acac)3, by 0.63 eV an atom. The model keeps such atoms on top, for another dose to remove, so a real film may be less pure, or that solid. In the model all sites are alike, and each fragment and top has the best place that was found, so on this face every site can act as the step's edge, and the terraces have no paths of their own. The precursor's carbon has no sink in the model's main runs, so any that stays shuts the face, and limits the growth by assumption. A lack of deposition by the precursor alone, or a window's upper end, is therefore no sign that it's stable. In the other limit, if its carbon can also become graphite with no barrier, which may be too easy, the precursor alone first goes on depositing at 250 °C in rev-vdW-DF2. Only bare C atoms and chains become graphite, so any other fragments can jam the face, and delay that by over 100 K.", "rev-vdW-DF2": 100.0, "r²SCAN+rVV10": 50.0, "optB88-vdW": 100.0, "RPBE": 0.0}, {"member": "Ir(cod)Cp", "note": "With shared crowding, 0 K. The precursor's own deposition leaves 25 K of rev-vdW-DF2's window if its carbon can also become graphite with no barrier. At 400 °C rev-vdW-DF2 favours solid C after Ir(cod)Cp, by 1.45 eV an atom. The model keeps such atoms on top, for another dose to remove, so a real film may be less pure, or that solid. In the model all sites are alike, and each fragment and top has the best place that was found, so on this face every site can act as the step's edge, and the terraces have no paths of their own. As the precursor lands, a ligand already lets go of much of its hold on the metal, so its binding includes that, and its first barriers aren't those of the whole molecule. Whether a search finds such a form is partly chance, and can make similar precursors' binding differ by over 2 eV. The precursor's carbon has no sink in the model's main runs, so any that stays shuts the face, and limits the growth by assumption. A lack of deposition by the precursor alone, or a window's upper end, is therefore no sign that it's stable. In the other limit, if its carbon can also become graphite with no barrier, which may be too easy, the precursor alone first goes on depositing at 400 °C in rev-vdW-DF2. Only bare C atoms and chains become graphite, so any other fragments can jam the face, and delay that by over 100 K. At 350 °C in rev-vdW-DF2; 375 to 425 °C in r²SCAN+rVV10; 375 to 400 °C in optB88-vdW the cycles don't settle, but swing, and their mean is given. Such swings need the model's uniform layer, and may not be real.", "rev-vdW-DF2": 50.0, "r²SCAN+rVV10": 0.0, "optB88-vdW": 0.0, "RPBE": 175.0}, {"member": "Ir(hfac)(CO)2", "note": "With shared crowding, 50 K. At 375 °C rev-vdW-DF2 favours solid C after Ir(hfac)(CO)2, by 0.81 eV an atom. The model keeps such atoms on top, for another dose to remove, so a real film may be less pure, or that solid. In the model all sites are alike, and each fragment and top has the best place that was found, so on this face every site can act as the step's edge, and the terraces have no paths of their own. As the precursor lands, a ligand already lets go of much of its hold on the metal, so its binding includes that, and its first barriers aren't those of the whole molecule. Whether a search finds such a form is partly chance, and can make similar precursors' binding differ by over 2 eV. The precursor's carbon has no sink in the model's main runs, so any that stays shuts the face, and limits the growth by assumption. A lack of deposition by the precursor alone, or a window's upper end, is therefore no sign that it's stable. In the other limit, if its carbon can also become graphite with no barrier, which may be too easy, the precursor alone still stops up to 650 °C in rev-vdW-DF2. Other residues, or fragments that don't reach bare C, can still shut the face, so that is no sign of stability either.", "rev-vdW-DF2": 100.0, "r²SCAN+rVV10": 50.0, "optB88-vdW": 100.0, "RPBE": 200.0}, {"member": "IrCp(CO)2", "note": "With shared crowding, 0 K. At 375 °C rev-vdW-DF2 favours solid C after IrCp(CO)2, by 1.42 eV an atom. The model keeps such atoms on top, for another dose to remove, so a real film may be less pure, or that solid. In the model all sites are alike, and each fragment and top has the best place that was found, so on this face every site can act as the step's edge, and the terraces have no paths of their own. As the precursor lands, a ligand already lets go of much of its hold on the metal, so its binding includes that, and its first barriers aren't those of the whole molecule. Whether a search finds such a form is partly chance, and can make similar precursors' binding differ by over 2 eV. The precursor's carbon has no sink in the model's main runs, so any that stays shuts the face, and limits the growth by assumption. A lack of deposition by the precursor alone, or a window's upper end, is therefore no sign that it's stable. In the other limit, if its carbon can also become graphite with no barrier, which may be too easy, the precursor alone first goes on depositing at 425 °C in rev-vdW-DF2. Only bare C atoms and chains become graphite, so any other fragments can jam the face, and delay that by over 100 K. Growth counts as self-limited at 600 to 650 °C in rev-vdW-DF2; 650 °C in r²SCAN+rVV10; 600 to 650 °C in optB88-vdW, but may not be saturated, since at up to 100 K less the deposit rises steeply with a longer dose. ", "optB88-vdW": 100.0, "RPBE": 200.0}, {"member": "IrF6", "note": "With shared crowding, 0 K. In the model all sites are alike, and each fragment and top has the best place that was found, so on this face every site can act as the step's edge, and the terraces have no paths of their own. IrF4 leaves as fast as its vapour pressure in the model allows at 50 to 75 °C in r²SCAN+rVV10; 50 °C in optB88-vdW. That rate is an upper bound, and the pressure can be several powers of ten off, so any etching, onset or end of growth there is unsure. ", "rev-vdW-DF2": 100.0, "optB88-vdW": 50.0, "RPBE": 0.0}]}]}